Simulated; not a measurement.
{"series": "Thermal ALD on Rh(100) with O3 and then H2", "what_changes": "the metal's precursor", "about": "These values are gathered from the members' own records, and the series may have further members that aren't given here. A pair of members is compared in the methods that have both. The methods disagree on it if two put it in opposite orders, each by more than any stated margin, and it's otherwise too close to tell if one is within that margin. Signs are counted likewise. A percentage is null where the mean size is within the margin. Agreement between methods doesn't show that they're right.", "quantities": [{"quantity": "the lowest temperature at which the film grows, limited or not, in K", "methods_and_checks": ["Our own mean-field simulations of thermal ALD on one face of the film, every 25 °C from 50 to 650 °C, with rate constants from plane-wave DFT: rev-vdW-DF2's structures and vibrations, and each functional's single points. Doses are 10 Pa of the precursor for 2 s and 100 Pa of each co-reactant for 10 s. optB88-vdW is close kin to rev-vdW-DF2, and RPBE has no dispersion, which can give a molecule a false barrier to landing. The model has only the film's own surface and buries free carbon only where a quantity says so, so it can miss the decomposition that ends a real window. It assumes that by-products never return, so that an uphill cycle can run, that a dose of Si or B limits itself, and that just one layer of a compound film can react in a cycle, and mixes freely. It also assumes that H and a co-reactant's own species don't crowd the precursor's, though in DFT's layers they do. Many windows rest on that, so a note gives rev-vdW-DF2's value with shared crowding where it differs. Each cycle has its own list of steps, whose choice can change a carbon-bearing precursor's growth hundreds of times, and decide whether there is any. A full layer can jam, since a step's products need their whole size in it, which can give a false lack of growth. Growth counts as the film's where it's near its composition, the precursor doesn't go on depositing with its residues, and no one foreign solid stays favoured, with over one atom a nm² of its foreign elements on the face, through all the doses (in unlimited growth, the precursor's) of the last cycle, or of most of the last ones where they swing. One usually is after some dose, so a real film may be impure. Growth doesn't count as self-limited where a longer dose of the precursor, or of a co-reactant with Al or Zn, was found to raise the deposit steeply, to several layers. All four functionals put every checked deposition from a halide, a carbonyl or RuO4 too far uphill, by about half of its enthalpy's mean size, so a lack of growth, or etching, may be false even where they agree. This model missed our pass mark against published processes (70% of each outcome right, and temperatures within 50 K, better than guessing their median and 75% in order). So did an earlier version, whose cases guided its changes. It ran at its own doses, on flat faces, and is fitted to no case, but wasn't built blind to any. Growth counted, self-limited or not, at any temperature that the paper tried, unless one foreign solid stayed favoured. The figures are rev-vdW-DF2's. Its new cases are too few for a pass. Of 6 processes that grew the metal, it grew it in 3, but all of those are just old cases with one more dose. In 6 that grew an oxide or a nitride, it grew no metal, but nothing else either. For 7 precursors, its temperatures of decomposition were a mean 219 K from the published ones (42% of the absolute temperature; +162 K with its sign), or 120 K (23%; +40 K) if their carbon can become graphite, against 85 K for guessing their median. Many of the published ones are only upper bounds, and one is disputed. On the old cases, which are no test of the changes, it grew the metal in 19 of the 24 that did (RPBE in 4, and rev-vdW-DF2 in 2 if every adsorbate crowds every other), and wrongly in 3 of the 11 that didn't. It was off by 78 K (16%; +58 K) in 18 lowest reported temperatures of growth, against 47 K for guessing, and by 267 K (50%; +255 K) in 8 of decomposition, or 126 K (24%; +37 K) with graphite, against 86 K. Temperatures outside 50 to 650 °C count as those ends, and without graphite 9 of the 15 precursors didn't decompose below 650 °C. Most of the processes that grew the metal burn the ligands of Ru, Rh or Ir, and none confirms the model's growth from a chloride, or of a silicide or an aluminide. The model also missed our pass mark on published processes for Co, Cu, Ni, Pt, W and four nitrides, with no silicide or aluminide among them. They were listed beforehand, but the model was then changed after runs on closely related cycles, and a few weren't calculated. In rev-vdW-DF2 it grew the metal in 13 of 15 that did (7 if every adsorbate crowds every other, and 4 in RPBE), though two of those were only a Cu precursor's own decomposition. The count stayed at 13 until more of nitrogen's steps were added, which made it 14, but that came after these results had been seen, so the gain is no test. It grew the metal in just 2 of 12 more that had been set aside as poorer tests. It grew a conducting nitride in 2 of 10 that did, and only from 450 °C. Of 28 that gave an oxide, another nitride or nothing, it wrongly grew the conductor in 11 (4 with that crowding), and nothing in 14. With O₂ or O₃ as the only co-reactant, all 12 processes of Co, Cu, Ni and W really gave oxides, but it gave the metal in 7. It was off by a mean 122 K (23% of the absolute temperature; +89 K with its sign) in 11 lowest reported temperatures of growth, most of all on the nitrides, against 79 K for guessing their median. In 11 temperatures of decomposition, many only bounds and none on Cu or Ni, it was off by 264 K (51%; +264 K), or 135 K (26%; +84 K) with graphite, against 66 K. Those figures count as 650 °C the 2 that didn't grow below that, and the 7 that didn't decompose (1 with graphite)."], "members": [{"member": "Rh(C2H4)2(acac)", "note": "None up to 923 K in RPBE. With shared crowding, 373 K. At 250 °C rev-vdW-DF2 favours solid C after Rh(C2H4)2(acac), by 0.66 eV an atom; and RhO2 after O3, by 0.48 eV an atom. The model keeps such atoms on top, for another dose to remove, so a real film may be less pure, or that solid. The precursor's carbon has no sink in the model's main runs, so any that stays shuts the face, and limits the growth by assumption. A lack of deposition by the precursor alone, or a window's upper end, is therefore no sign that it's stable. In the other limit, if its carbon can also become graphite with no barrier, which may be too easy, the precursor alone first goes on depositing at 175 °C in rev-vdW-DF2. Only bare C atoms and chains become graphite, so any other fragments can jam the face, and delay that by over 100 K. RhO2 leaves as fast as its vapour pressure in the model allows at 350 to 450 °C in RPBE. That rate is an upper bound, and the pressure can be several powers of ten off, so any etching, onset or end of growth there is unsure. Near or below the simulated amounts of O*, DFT's layers rebuild the face or react, so their saturation is unsure, and a real face may go on reacting.", "rev-vdW-DF2": 348.0, "r²SCAN+rVV10": 348.0, "optB88-vdW": 373.0}, {"member": "Rh(C2H4)2Cp", "note": "Perhaps lower in r²SCAN+rVV10. With shared crowding, 323 K. The model keeps such atoms on top, for another dose to remove, so a real film may be less pure, or that solid. As the precursor lands, a ligand already lets go of much of its hold on the metal, so its binding includes that, and its first barriers aren't those of the whole molecule. Whether a search finds such a form is partly chance, and can make similar precursors' binding differ by over 2 eV. The precursor's carbon has no sink in the model's main runs, so any that stays shuts the face, and limits the growth by assumption. A lack of deposition by the precursor alone, or a window's upper end, is therefore no sign that it's stable. In the other limit, if its carbon can also become graphite with no barrier, which may be too easy, the precursor alone first goes on depositing at 225 °C in rev-vdW-DF2. Only bare C atoms and chains become graphite, so any other fragments can jam the face, and delay that by over 100 K. RhO2 leaves as fast as its vapour pressure in the model allows at 350 to 450 °C in RPBE. That rate is an upper bound, and the pressure can be several powers of ten off, so any etching, onset or end of growth there is unsure. Up to 400 °C the film is etched as RhO2 in only some functionals (400 °C in RPBE), so that may be their error. At 400 °C that gas's vapour pressure is about 1e-16 Pa in rev-vdW-DF2, 1e-21 Pa in r²SCAN+rVV10, 1e-17 Pa in optB88-vdW and 1e-4 Pa in RPBE. Near or below the simulated amounts of O*, DFT's layers rebuild the face or react, so their saturation is unsure, and a real face may go on reacting.", "rev-vdW-DF2": 398.0, "r²SCAN+rVV10": 323.0, "optB88-vdW": 398.0, "RPBE": 398.0}, {"member": "Rh(CH2CHCH2)(CO)2", "note": "Perhaps lower in rev-vdW-DF2, r²SCAN+rVV10 and optB88-vdW. At 225 °C rev-vdW-DF2 favours solid C after Rh(CH2CHCH2)(CO)2, by 0.90 eV an atom; and RhO2 after O3, by 0.50 eV an atom. The model keeps such atoms on top, for another dose to remove, so a real film may be less pure, or that solid. The precursor's carbon has no sink in the model's main runs, so any that stays shuts the face, and limits the growth by assumption. A lack of deposition by the precursor alone, or a window's upper end, is therefore no sign that it's stable. In the other limit, if its carbon can also become graphite with no barrier, which may be too easy, the precursor alone first goes on depositing at 175 °C in rev-vdW-DF2. Only bare C atoms and chains become graphite, so any other fragments can jam the face, and delay that by over 100 K. RhO2 leaves as fast as its vapour pressure in the model allows at 350 to 450 °C in RPBE. That rate is an upper bound, and the pressure can be several powers of ten off, so any etching, onset or end of growth there is unsure. Near or below the simulated amounts of C* and O*, DFT's layers rebuild the face or react, so their saturation is unsure, and a real face may go on reacting.", "rev-vdW-DF2": 323.0, "r²SCAN+rVV10": 323.0, "optB88-vdW": 323.0, "RPBE": 348.0}, {"member": "Rh(CH2CHCH2)3", "note": "Perhaps lower in rev-vdW-DF2, r²SCAN+rVV10 and optB88-vdW. At 225 °C rev-vdW-DF2 favours solid C after Rh(CH2CHCH2)3, by 0.76 eV an atom; and RhO2 after O3, by 0.50 eV an atom. The model keeps such atoms on top, for another dose to remove, so a real film may be less pure, or that solid. As the precursor lands, a ligand already lets go of much of its hold on the metal, so its binding includes that, and its first barriers aren't those of the whole molecule. Whether a search finds such a form is partly chance, and can make similar precursors' binding differ by over 2 eV. The precursor's carbon has no sink in the model's main runs, so any that stays shuts the face, and limits the growth by assumption. A lack of deposition by the precursor alone, or a window's upper end, is therefore no sign that it's stable. Only bare C atoms and chains become graphite, so any other fragments can jam the face, and delay that by over 100 K. RhO2 leaves as fast as its vapour pressure in the model allows at 350 to 450 °C in RPBE. That rate is an upper bound, and the pressure can be several powers of ten off, so any etching, onset or end of growth there is unsure. Up to 400 °C the film is etched as RhO2 in only some functionals (400 °C in RPBE), so that may be their error. At 400 °C that gas's vapour pressure is about 1e-16 Pa in rev-vdW-DF2, 1e-21 Pa in r²SCAN+rVV10, 1e-17 Pa in optB88-vdW and 1e-4 Pa in RPBE. Near or below the simulated amounts of C* and O*, DFT's layers rebuild the face or react, so their saturation is unsure, and a real face may go on reacting.", "rev-vdW-DF2": 323.0, "r²SCAN+rVV10": 323.0, "optB88-vdW": 323.0, "RPBE": 348.0}, {"member": "Rh(CH2CHCHCH2)Cp", "note": "Perhaps lower in rev-vdW-DF2, r²SCAN+rVV10 and optB88-vdW. With shared crowding, 498 K. At 250 °C rev-vdW-DF2 favours solid C after Rh(CH2CHCHCH2)Cp, by 0.95 eV an atom; and RhO2 after O3, by 0.48 eV an atom. The model keeps such atoms on top, for another dose to remove, so a real film may be less pure, or that solid. As the precursor lands, a ligand already lets go of much of its hold on the metal, so its binding includes that, and its first barriers aren't those of the whole molecule. Whether a search finds such a form is partly chance, and can make similar precursors' binding differ by over 2 eV. The precursor's carbon has no sink in the model's main runs, so any that stays shuts the face, and limits the growth by assumption. A lack of deposition by the precursor alone, or a window's upper end, is therefore no sign that it's stable. Only bare C atoms and chains become graphite, so any other fragments can jam the face, and delay that by over 100 K. RhO2 leaves as fast as its vapour pressure in the model allows at 350 to 450 °C in RPBE. That rate is an upper bound, and the pressure can be several powers of ten off, so any etching, onset or end of growth there is unsure. Up to 400 °C the film is etched as RhO2 in only some functionals (400 °C in RPBE), so that may be their error. At 400 °C that gas's vapour pressure is about 1e-16 Pa in rev-vdW-DF2, 1e-21 Pa in r²SCAN+rVV10, 1e-17 Pa in optB88-vdW and 1e-4 Pa in RPBE. Near or below the simulated amounts of O*, DFT's layers rebuild the face or react, so their saturation is unsure, and a real face may go on reacting.", "rev-vdW-DF2": 323.0, "r²SCAN+rVV10": 323.0, "optB88-vdW": 323.0, "RPBE": 398.0}, {"member": "Rh(EtCp)(chd)", "note": "None up to 923 K in RPBE. With shared crowding, 323 K. The model keeps such atoms on top, for another dose to remove, so a real film may be less pure, or that solid. The precursor's carbon has no sink in the model's main runs, so any that stays shuts the face, and limits the growth by assumption. A lack of deposition by the precursor alone, or a window's upper end, is therefore no sign that it's stable. Only bare C atoms and chains become graphite, so any other fragments can jam the face, and delay that by over 100 K. RhO2 leaves as fast as its vapour pressure in the model allows at 350 to 450 °C in RPBE. That rate is an upper bound, and the pressure can be several powers of ten off, so any etching, onset or end of growth there is unsure. Near or below the simulated amounts of O*, DFT's layers rebuild the face or react, so their saturation is unsure, and a real face may go on reacting.", "rev-vdW-DF2": 423.0, "r²SCAN+rVV10": 473.0, "optB88-vdW": 423.0}, {"member": "Rh(EtCp)(cod)", "note": "None up to 923 K in RPBE. With shared crowding, 523 K. The model keeps such atoms on top, for another dose to remove, so a real film may be less pure, or that solid. The precursor's carbon has no sink in the model's main runs, so any that stays shuts the face, and limits the growth by assumption. A lack of deposition by the precursor alone, or a window's upper end, is therefore no sign that it's stable. Only bare C atoms and chains become graphite, so any other fragments can jam the face, and delay that by over 100 K. RhO2 leaves as fast as its vapour pressure in the model allows at 350 to 450 °C in RPBE. That rate is an upper bound, and the pressure can be several powers of ten off, so any etching, onset or end of growth there is unsure. Near or below the simulated amounts of O*, DFT's layers rebuild the face or react, so their saturation is unsure, and a real face may go on reacting.", "rev-vdW-DF2": 423.0, "r²SCAN+rVV10": 448.0, "optB88-vdW": 423.0}, {"member": "Rh(MeCp)(chd)", "note": "None up to 923 K in RPBE. With shared crowding, 323 K. The model keeps such atoms on top, for another dose to remove, so a real film may be less pure, or that solid. The precursor's carbon has no sink in the model's main runs, so any that stays shuts the face, and limits the growth by assumption. A lack of deposition by the precursor alone, or a window's upper end, is therefore no sign that it's stable. Only bare C atoms and chains become graphite, so any other fragments can jam the face, and delay that by over 100 K. RhO2 leaves as fast as its vapour pressure in the model allows at 350 to 450 °C in RPBE. That rate is an upper bound, and the pressure can be several powers of ten off, so any etching, onset or end of growth there is unsure. Such swings need the model's uniform layer, and may not be real. Near or below the simulated amounts of O*, DFT's layers rebuild the face or react, so their saturation is unsure, and a real face may go on reacting.", "rev-vdW-DF2": 423.0, "r²SCAN+rVV10": 348.0, "optB88-vdW": 373.0}, {"member": "Rh(acac)(CO)2", "note": "Perhaps lower in rev-vdW-DF2. With shared crowding, 448 K. At 225 °C rev-vdW-DF2 favours solid C after Rh(acac)(CO)2, by 0.73 eV an atom; and RhO2 after O3, by 0.50 eV an atom. The model keeps such atoms on top, for another dose to remove, so a real film may be less pure, or that solid. The precursor's carbon has no sink in the model's main runs, so any that stays shuts the face, and limits the growth by assumption. A lack of deposition by the precursor alone, or a window's upper end, is therefore no sign that it's stable. In the other limit, if its carbon can also become graphite with no barrier, which may be too easy, the precursor alone first goes on depositing at 125 °C in rev-vdW-DF2. Only bare C atoms and chains become graphite, so any other fragments can jam the face, and delay that by over 100 K. RhO2 leaves as fast as its vapour pressure in the model allows at 350 to 450 °C in RPBE. That rate is an upper bound, and the pressure can be several powers of ten off, so any etching, onset or end of growth there is unsure. At 75 °C in optB88-vdW the cycles don't settle, but swing, and their mean is given. Such swings need the model's uniform layer, and may not be real. Up to 400 °C the film is etched as RhO2 in only some functionals (400 °C in RPBE), so that may be their error. At 400 °C that gas's vapour pressure is about 1e-16 Pa in rev-vdW-DF2, 1e-21 Pa in r²SCAN+rVV10, 1e-17 Pa in optB88-vdW and 1e-4 Pa in RPBE. Near or below the simulated amounts of C* and O*, DFT's layers rebuild the face or react, so their saturation is unsure, and a real face may go on reacting.", "rev-vdW-DF2": 323.0, "r²SCAN+rVV10": 348.0, "optB88-vdW": 348.0, "RPBE": 348.0}, {"member": "Rh(acac)(cod)", "note": "None up to 923 K in RPBE. With shared crowding, 498 K. The model keeps such atoms on top, for another dose to remove, so a real film may be less pure, or that solid. The precursor's carbon has no sink in the model's main runs, so any that stays shuts the face, and limits the growth by assumption. A lack of deposition by the precursor alone, or a window's upper end, is therefore no sign that it's stable. Only bare C atoms and chains become graphite, so any other fragments can jam the face, and delay that by over 100 K. RhO2 leaves as fast as its vapour pressure in the model allows at 350 to 450 °C in RPBE. That rate is an upper bound, and the pressure can be several powers of ten off, so any etching, onset or end of growth there is unsure. Near or below the simulated amounts of O*, DFT's layers rebuild the face or react, so their saturation is unsure, and a real face may go on reacting.", "rev-vdW-DF2": 423.0, "r²SCAN+rVV10": 448.0, "optB88-vdW": 423.0}, {"member": "Rh(acac)3", "note": "None up to 923 K in RPBE. At 250 °C rev-vdW-DF2 favours solid C after Rh(acac)3, by 0.67 eV an atom; and RhO2 after O3, by 0.48 eV an atom. The model keeps such atoms on top, for another dose to remove, so a real film may be less pure, or that solid. The precursor's carbon has no sink in the model's main runs, so any that stays shuts the face, and limits the growth by assumption. A lack of deposition by the precursor alone, or a window's upper end, is therefore no sign that it's stable. In the other limit, if its carbon can also become graphite with no barrier, which may be too easy, the precursor alone first goes on depositing at 225 °C in rev-vdW-DF2. Only bare C atoms and chains become graphite, so any other fragments can jam the face, and delay that by over 100 K. RhO2 leaves as fast as its vapour pressure in the model allows at 350 to 450 °C in RPBE. That rate is an upper bound, and the pressure can be several powers of ten off, so any etching, onset or end of growth there is unsure. At 100 °C in rev-vdW-DF2; 125 °C in optB88-vdW the cycles don't settle, but swing, and their mean is given. Such swings need the model's uniform layer, and may not be real. Near or below the simulated amounts of O*, DFT's layers rebuild the face or react, so their saturation is unsure, and a real face may go on reacting.", "rev-vdW-DF2": 348.0, "r²SCAN+rVV10": 348.0, "optB88-vdW": 348.0}, {"member": "Rh(cod)Cp", "note": "None up to 923 K in RPBE. With shared crowding, 523 K. The model keeps such atoms on top, for another dose to remove, so a real film may be less pure, or that solid. The precursor's carbon has no sink in the model's main runs, so any that stays shuts the face, and limits the growth by assumption. A lack of deposition by the precursor alone, or a window's upper end, is therefore no sign that it's stable. Only bare C atoms and chains become graphite, so any other fragments can jam the face, and delay that by over 100 K. RhO2 leaves as fast as its vapour pressure in the model allows at 350 to 450 °C in RPBE. That rate is an upper bound, and the pressure can be several powers of ten off, so any etching, onset or end of growth there is unsure. Near or below the simulated amounts of O*, DFT's layers rebuild the face or react, so their saturation is unsure, and a real face may go on reacting.", "rev-vdW-DF2": 423.0, "r²SCAN+rVV10": 448.0, "optB88-vdW": 448.0}, {"member": "Rh(hfac)(CO)2", "note": "Perhaps lower in rev-vdW-DF2, r²SCAN+rVV10 and optB88-vdW. With shared crowding, 373 K. At 225 °C rev-vdW-DF2 favours solid RhO2 after O3, by 0.50 eV an atom. The model keeps such atoms on top, for another dose to remove, so a real film may be less pure, or that solid. The precursor's carbon has no sink in the model's main runs, so any that stays shuts the face, and limits the growth by assumption. A lack of deposition by the precursor alone, or a window's upper end, is therefore no sign that it's stable. In the other limit, if its carbon can also become graphite with no barrier, which may be too easy, the precursor alone still stops up to 650 °C in rev-vdW-DF2. Other residues, or fragments that don't reach bare C, can still shut the face, so that is no sign of stability either. RhO2 leaves as fast as its vapour pressure in the model allows at 350 to 450 °C in RPBE. That rate is an upper bound, and the pressure can be several powers of ten off, so any etching, onset or end of growth there is unsure. Such swings need the model's uniform layer, and may not be real. Up to 400 °C the film is etched as RhO2 in only some functionals (400 °C in RPBE), so that may be their error. At 400 °C that gas's vapour pressure is about 1e-16 Pa in rev-vdW-DF2, 1e-21 Pa in r²SCAN+rVV10, 1e-17 Pa in optB88-vdW and 1e-4 Pa in RPBE. Near or below the simulated amounts of O*, DFT's layers rebuild the face or react, so their saturation is unsure, and a real face may go on reacting.", "rev-vdW-DF2": 323.0, "r²SCAN+rVV10": 323.0, "optB88-vdW": 323.0, "RPBE": 398.0}, {"member": "RhCp(CO)2", "note": "Perhaps lower in rev-vdW-DF2 and r²SCAN+rVV10. At 225 °C rev-vdW-DF2 favours solid C after RhCp(CO)2, by 1.03 eV an atom; and RhO2 after O3, by 0.50 eV an atom. The model keeps such atoms on top, for another dose to remove, so a real film may be less pure, or that solid. As the precursor lands, a ligand already lets go of much of its hold on the metal, so its binding includes that, and its first barriers aren't those of the whole molecule. Whether a search finds such a form is partly chance, and can make similar precursors' binding differ by over 2 eV. The precursor's carbon has no sink in the model's main runs, so any that stays shuts the face, and limits the growth by assumption. A lack of deposition by the precursor alone, or a window's upper end, is therefore no sign that it's stable. In the other limit, if its carbon can also become graphite with no barrier, which may be too easy, the precursor alone first goes on depositing at 250 °C in rev-vdW-DF2. Only bare C atoms and chains become graphite, so any other fragments can jam the face, and delay that by over 100 K. RhO2 leaves as fast as its vapour pressure in the model allows at 350 to 450 °C in RPBE. That rate is an upper bound, and the pressure can be several powers of ten off, so any etching, onset or end of growth there is unsure. Up to 400 °C the film is etched as RhO2 in only some functionals (400 °C in RPBE), so that may be their error. At 400 °C that gas's vapour pressure is about 1e-16 Pa in rev-vdW-DF2, 1e-21 Pa in r²SCAN+rVV10, 1e-17 Pa in optB88-vdW and 1e-4 Pa in RPBE. Near or below the simulated amounts of O*, DFT's layers rebuild the face or react, so their saturation is unsure, and a real face may go on reacting.", "rev-vdW-DF2": 323.0, "r²SCAN+rVV10": 323.0, "optB88-vdW": 398.0, "RPBE": 398.0}, {"member": "[RhCl(CO)2]2", "note": "Perhaps lower in rev-vdW-DF2, r²SCAN+rVV10, optB88-vdW and RPBE. At 150 °C rev-vdW-DF2 favours solid RhO2 after O3, by 0.57 eV an atom. The model keeps such atoms on top, for another dose to remove, so a real film may be less pure, or that solid. The precursor's carbon has no sink in the model's main runs, so any that stays shuts the face, and limits the growth by assumption. A lack of deposition by the precursor alone, or a window's upper end, is therefore no sign that it's stable. Only bare C atoms and chains become graphite, so any other fragments can jam the face, and delay that by over 100 K. RhCl3 (which is assumed to be as volatile as RhI3) or RhO2 leaves as fast as its vapour pressure in the model allows at 475 to 575 °C in rev-vdW-DF2; 550 to 650 °C in r²SCAN+rVV10; 525 to 650 °C in optB88-vdW; 350 to 450 °C in RPBE. That rate is an upper bound, and the pressure can be several powers of ten off, so any etching, onset or end of growth there is unsure. Near or below the simulated amounts of O*, DFT's layers rebuild the face or react, so their saturation is unsure, and a real face may go on reacting.", "rev-vdW-DF2": 323.0, "r²SCAN+rVV10": 323.0, "optB88-vdW": 323.0, "RPBE": 323.0}, {"member": "[RhCl(PF3)2]2", "note": "Perhaps lower in rev-vdW-DF2, r²SCAN+rVV10, optB88-vdW and RPBE. At 225 °C rev-vdW-DF2 favours solid RhO2 after O3, by 0.50 eV an atom. The model keeps such atoms on top, for another dose to remove, so a real film may be less pure, or that solid. RhO2 leaves as fast as its vapour pressure in the model allows at 350 to 450 °C in RPBE. That rate is an upper bound, and the pressure can be several powers of ten off, so any etching, onset or end of growth there is unsure. Near or below the simulated amounts of O*, DFT's layers rebuild the face or react, so their saturation is unsure, and a real face may go on reacting.", "rev-vdW-DF2": 323.0, "r²SCAN+rVV10": 323.0, "optB88-vdW": 323.0, "RPBE": 323.0}], "agreement": {"margin": 25.0, "all methods but RPBE": {"on_each_member's_sign": {"agree": 16, "disagree": 0}, "on_each_pair's_order": {"agree": 37, "disagree": 0, "too_close_to_tell": 83}}, "all methods": {"on_each_member's_sign": {"agree": 16, "disagree": 0}, "on_each_pair's_order": {"agree": 37, "disagree": 0, "too_close_to_tell": 83}}, "r²SCAN+rVV10 against rev-vdW-DF2": {"on_each_member's_sign": {"agree": 16, "disagree": 0}, "on_each_pair's_order": {"agree": 40, "disagree": 0, "too_close_to_tell": 80}, "mean_difference": 0.0, "mean_absolute_difference_as_percent_of_the_mean_size": 5.2, "mean_absolute_difference_in_changes_between_members_as_percent_of_their_mean_size": 64.4}, "optB88-vdW against rev-vdW-DF2": {"on_each_member's_sign": {"agree": 16, "disagree": 0}, "on_each_pair's_order": {"agree": 51, "disagree": 0, "too_close_to_tell": 69}, "mean_difference": 6.25, "mean_absolute_difference_as_percent_of_the_mean_size": 3.5, "mean_absolute_difference_in_changes_between_members_as_percent_of_their_mean_size": 45.2}, "RPBE against rev-vdW-DF2": {"on_each_member's_sign": {"agree": 9, "disagree": 0}, "on_each_pair's_order": {"agree": 5, "disagree": 0, "too_close_to_tell": 31}, "mean_difference": 33.3, "mean_absolute_difference_as_percent_of_the_mean_size": 10.1, "mean_absolute_difference_in_changes_between_members_as_percent_of_their_mean_size": null}}}, {"quantity": "the lowest temperature at which the precursor by itself goes on depositing its metal, or a carbide, nitride, oxide or phosphide of it, in K", "methods_and_checks": ["Our own mean-field simulations of thermal ALD on one face of the film, every 25 °C from 50 to 650 °C, with rate constants from plane-wave DFT: rev-vdW-DF2's structures and vibrations, and each functional's single points. Doses are 10 Pa of the precursor for 2 s and 100 Pa of each co-reactant for 10 s. optB88-vdW is close kin to rev-vdW-DF2, and RPBE has no dispersion, which can give a molecule a false barrier to landing. The model has only the film's own surface and buries free carbon only where a quantity says so, so it can miss the decomposition that ends a real window. It assumes that by-products never return, so that an uphill cycle can run, that a dose of Si or B limits itself, and that just one layer of a compound film can react in a cycle, and mixes freely. It also assumes that H and a co-reactant's own species don't crowd the precursor's, though in DFT's layers they do. Many windows rest on that, so a note gives rev-vdW-DF2's value with shared crowding where it differs. Each cycle has its own list of steps, whose choice can change a carbon-bearing precursor's growth hundreds of times, and decide whether there is any. A full layer can jam, since a step's products need their whole size in it, which can give a false lack of growth. Growth counts as the film's where it's near its composition, the precursor doesn't go on depositing with its residues, and no one foreign solid stays favoured, with over one atom a nm² of its foreign elements on the face, through all the doses (in unlimited growth, the precursor's) of the last cycle, or of most of the last ones where they swing. One usually is after some dose, so a real film may be impure. Growth doesn't count as self-limited where a longer dose of the precursor, or of a co-reactant with Al or Zn, was found to raise the deposit steeply, to several layers. All four functionals put every checked deposition from a halide, a carbonyl or RuO4 too far uphill, by about half of its enthalpy's mean size, so a lack of growth, or etching, may be false even where they agree. This model missed our pass mark against published processes (70% of each outcome right, and temperatures within 50 K, better than guessing their median and 75% in order). So did an earlier version, whose cases guided its changes. It ran at its own doses, on flat faces, and is fitted to no case, but wasn't built blind to any. Growth counted, self-limited or not, at any temperature that the paper tried, unless one foreign solid stayed favoured. The figures are rev-vdW-DF2's. Its new cases are too few for a pass. Of 6 processes that grew the metal, it grew it in 3, but all of those are just old cases with one more dose. In 6 that grew an oxide or a nitride, it grew no metal, but nothing else either. For 7 precursors, its temperatures of decomposition were a mean 219 K from the published ones (42% of the absolute temperature; +162 K with its sign), or 120 K (23%; +40 K) if their carbon can become graphite, against 85 K for guessing their median. Many of the published ones are only upper bounds, and one is disputed. On the old cases, which are no test of the changes, it grew the metal in 19 of the 24 that did (RPBE in 4, and rev-vdW-DF2 in 2 if every adsorbate crowds every other), and wrongly in 3 of the 11 that didn't. It was off by 78 K (16%; +58 K) in 18 lowest reported temperatures of growth, against 47 K for guessing, and by 267 K (50%; +255 K) in 8 of decomposition, or 126 K (24%; +37 K) with graphite, against 86 K. Temperatures outside 50 to 650 °C count as those ends, and without graphite 9 of the 15 precursors didn't decompose below 650 °C. Most of the processes that grew the metal burn the ligands of Ru, Rh or Ir, and none confirms the model's growth from a chloride, or of a silicide or an aluminide. The model also missed our pass mark on published processes for Co, Cu, Ni, Pt, W and four nitrides, with no silicide or aluminide among them. They were listed beforehand, but the model was then changed after runs on closely related cycles, and a few weren't calculated. In rev-vdW-DF2 it grew the metal in 13 of 15 that did (7 if every adsorbate crowds every other, and 4 in RPBE), though two of those were only a Cu precursor's own decomposition. The count stayed at 13 until more of nitrogen's steps were added, which made it 14, but that came after these results had been seen, so the gain is no test. It grew the metal in just 2 of 12 more that had been set aside as poorer tests. It grew a conducting nitride in 2 of 10 that did, and only from 450 °C. Of 28 that gave an oxide, another nitride or nothing, it wrongly grew the conductor in 11 (4 with that crowding), and nothing in 14. With O₂ or O₃ as the only co-reactant, all 12 processes of Co, Cu, Ni and W really gave oxides, but it gave the metal in 7. It was off by a mean 122 K (23% of the absolute temperature; +89 K with its sign) in 11 lowest reported temperatures of growth, most of all on the nitrides, against 79 K for guessing their median. In 11 temperatures of decomposition, many only bounds and none on Cu or Ni, it was off by 264 K (51%; +264 K), or 135 K (26%; +84 K) with graphite, against 66 K. Those figures count as 650 °C the 2 that didn't grow below that, and the 7 that didn't decompose (1 with graphite)."], "members": [{"member": "Rh(C2H4)2(acac)", "note": "No temperature can be given in rev-vdW-DF2, r²SCAN+rVV10, optB88-vdW and RPBE. The precursor's carbon has no sink in the model's main runs, so any that stays shuts the face, and limits the growth by assumption. A lack of deposition by the precursor alone, or a window's upper end, is therefore no sign that it's stable. In the other limit, if its carbon can also become graphite with no barrier, which may be too easy, the precursor alone first goes on depositing at 175 °C in rev-vdW-DF2. Only bare C atoms and chains become graphite, so any other fragments can jam the face, and delay that by over 100 K. Near or below the simulated amounts of O*, DFT's layers rebuild the face or react, so their saturation is unsure, and a real face may go on reacting."}, {"member": "Rh(C2H4)2Cp", "note": "No temperature can be given in rev-vdW-DF2, r²SCAN+rVV10, optB88-vdW and RPBE. As the precursor lands, a ligand already lets go of much of its hold on the metal, so its binding includes that, and its first barriers aren't those of the whole molecule. Whether a search finds such a form is partly chance, and can make similar precursors' binding differ by over 2 eV. The precursor's carbon has no sink in the model's main runs, so any that stays shuts the face, and limits the growth by assumption. A lack of deposition by the precursor alone, or a window's upper end, is therefore no sign that it's stable. In the other limit, if its carbon can also become graphite with no barrier, which may be too easy, the precursor alone first goes on depositing at 225 °C in rev-vdW-DF2. Only bare C atoms and chains become graphite, so any other fragments can jam the face, and delay that by over 100 K."}, {"member": "Rh(CH2CHCH2)(CO)2", "note": "No temperature can be given in rev-vdW-DF2, r²SCAN+rVV10, optB88-vdW and RPBE. The precursor's carbon has no sink in the model's main runs, so any that stays shuts the face, and limits the growth by assumption. A lack of deposition by the precursor alone, or a window's upper end, is therefore no sign that it's stable. In the other limit, if its carbon can also become graphite with no barrier, which may be too easy, the precursor alone first goes on depositing at 175 °C in rev-vdW-DF2. Only bare C atoms and chains become graphite, so any other fragments can jam the face, and delay that by over 100 K. Near or below the simulated amounts of C* and O*, DFT's layers rebuild the face or react, so their saturation is unsure, and a real face may go on reacting."}, {"member": "Rh(CH2CHCH2)3", "note": "No temperature can be given in rev-vdW-DF2, r²SCAN+rVV10, optB88-vdW and RPBE. As the precursor lands, a ligand already lets go of much of its hold on the metal, so its binding includes that, and its first barriers aren't those of the whole molecule. Whether a search finds such a form is partly chance, and can make similar precursors' binding differ by over 2 eV. The precursor's carbon has no sink in the model's main runs, so any that stays shuts the face, and limits the growth by assumption. A lack of deposition by the precursor alone, or a window's upper end, is therefore no sign that it's stable. Only bare C atoms and chains become graphite, so any other fragments can jam the face, and delay that by over 100 K. Near or below the simulated amounts of C*, DFT's layers rebuild the face or react, so their saturation is unsure, and a real face may go on reacting."}, {"member": "Rh(CH2CHCHCH2)Cp", "note": "No temperature can be given in rev-vdW-DF2, r²SCAN+rVV10, optB88-vdW and RPBE. As the precursor lands, a ligand already lets go of much of its hold on the metal, so its binding includes that, and its first barriers aren't those of the whole molecule. Whether a search finds such a form is partly chance, and can make similar precursors' binding differ by over 2 eV. The precursor's carbon has no sink in the model's main runs, so any that stays shuts the face, and limits the growth by assumption. A lack of deposition by the precursor alone, or a window's upper end, is therefore no sign that it's stable. Only bare C atoms and chains become graphite, so any other fragments can jam the face, and delay that by over 100 K."}, {"member": "Rh(EtCp)(chd)", "note": "No temperature can be given in rev-vdW-DF2, r²SCAN+rVV10, optB88-vdW and RPBE. The precursor's carbon has no sink in the model's main runs, so any that stays shuts the face, and limits the growth by assumption. A lack of deposition by the precursor alone, or a window's upper end, is therefore no sign that it's stable. Only bare C atoms and chains become graphite, so any other fragments can jam the face, and delay that by over 100 K."}, {"member": "Rh(EtCp)(cod)", "note": "No temperature can be given in rev-vdW-DF2, r²SCAN+rVV10, optB88-vdW and RPBE. The precursor's carbon has no sink in the model's main runs, so any that stays shuts the face, and limits the growth by assumption. A lack of deposition by the precursor alone, or a window's upper end, is therefore no sign that it's stable. Only bare C atoms and chains become graphite, so any other fragments can jam the face, and delay that by over 100 K."}, {"member": "Rh(MeCp)(chd)", "note": "No temperature can be given in rev-vdW-DF2, r²SCAN+rVV10, optB88-vdW and RPBE. The precursor's carbon has no sink in the model's main runs, so any that stays shuts the face, and limits the growth by assumption. A lack of deposition by the precursor alone, or a window's upper end, is therefore no sign that it's stable. Only bare C atoms and chains become graphite, so any other fragments can jam the face, and delay that by over 100 K."}, {"member": "Rh(acac)(CO)2", "note": "No temperature can be given in rev-vdW-DF2, r²SCAN+rVV10, optB88-vdW and RPBE. The precursor's carbon has no sink in the model's main runs, so any that stays shuts the face, and limits the growth by assumption. A lack of deposition by the precursor alone, or a window's upper end, is therefore no sign that it's stable. In the other limit, if its carbon can also become graphite with no barrier, which may be too easy, the precursor alone first goes on depositing at 125 °C in rev-vdW-DF2. Only bare C atoms and chains become graphite, so any other fragments can jam the face, and delay that by over 100 K. Near or below the simulated amounts of C* and O*, DFT's layers rebuild the face or react, so their saturation is unsure, and a real face may go on reacting."}, {"member": "Rh(acac)(cod)", "note": "No temperature can be given in rev-vdW-DF2, r²SCAN+rVV10, optB88-vdW and RPBE. The precursor's carbon has no sink in the model's main runs, so any that stays shuts the face, and limits the growth by assumption. A lack of deposition by the precursor alone, or a window's upper end, is therefore no sign that it's stable. Only bare C atoms and chains become graphite, so any other fragments can jam the face, and delay that by over 100 K. Near or below the simulated amounts of O*, DFT's layers rebuild the face or react, so their saturation is unsure, and a real face may go on reacting."}, {"member": "Rh(acac)3", "note": "No temperature can be given in rev-vdW-DF2, r²SCAN+rVV10, optB88-vdW and RPBE. The precursor's carbon has no sink in the model's main runs, so any that stays shuts the face, and limits the growth by assumption. A lack of deposition by the precursor alone, or a window's upper end, is therefore no sign that it's stable. In the other limit, if its carbon can also become graphite with no barrier, which may be too easy, the precursor alone first goes on depositing at 225 °C in rev-vdW-DF2. Only bare C atoms and chains become graphite, so any other fragments can jam the face, and delay that by over 100 K. Near or below the simulated amounts of O*, DFT's layers rebuild the face or react, so their saturation is unsure, and a real face may go on reacting."}, {"member": "Rh(cod)Cp", "note": "No temperature can be given in rev-vdW-DF2, r²SCAN+rVV10, optB88-vdW and RPBE. The precursor's carbon has no sink in the model's main runs, so any that stays shuts the face, and limits the growth by assumption. A lack of deposition by the precursor alone, or a window's upper end, is therefore no sign that it's stable. Only bare C atoms and chains become graphite, so any other fragments can jam the face, and delay that by over 100 K."}, {"member": "Rh(hfac)(CO)2", "note": "No temperature can be given in rev-vdW-DF2, r²SCAN+rVV10, optB88-vdW and RPBE. The precursor's carbon has no sink in the model's main runs, so any that stays shuts the face, and limits the growth by assumption. A lack of deposition by the precursor alone, or a window's upper end, is therefore no sign that it's stable. In the other limit, if its carbon can also become graphite with no barrier, which may be too easy, the precursor alone still stops up to 650 °C in rev-vdW-DF2. Other residues, or fragments that don't reach bare C, can still shut the face, so that is no sign of stability either. Near or below the simulated amounts of O*, DFT's layers rebuild the face or react, so their saturation is unsure, and a real face may go on reacting."}, {"member": "RhCp(CO)2", "note": "No temperature can be given in rev-vdW-DF2, r²SCAN+rVV10, optB88-vdW and RPBE. As the precursor lands, a ligand already lets go of much of its hold on the metal, so its binding includes that, and its first barriers aren't those of the whole molecule. Whether a search finds such a form is partly chance, and can make similar precursors' binding differ by over 2 eV. The precursor's carbon has no sink in the model's main runs, so any that stays shuts the face, and limits the growth by assumption. A lack of deposition by the precursor alone, or a window's upper end, is therefore no sign that it's stable. In the other limit, if its carbon can also become graphite with no barrier, which may be too easy, the precursor alone first goes on depositing at 250 °C in rev-vdW-DF2. Only bare C atoms and chains become graphite, so any other fragments can jam the face, and delay that by over 100 K. Near or below the simulated amounts of O*, DFT's layers rebuild the face or react, so their saturation is unsure, and a real face may go on reacting."}, {"member": "[RhCl(CO)2]2", "note": "The precursor's carbon has no sink in the model's main runs, so any that stays shuts the face, and limits the growth by assumption. A lack of deposition by the precursor alone, or a window's upper end, is therefore no sign that it's stable. Only bare C atoms and chains become graphite, so any other fragments can jam the face, and delay that by over 100 K. RhCl3 (which is assumed to be as volatile as RhI3) leaves as fast as its vapour pressure in the model allows at 475 to 575 °C in rev-vdW-DF2; 550 to 650 °C in r²SCAN+rVV10; 525 to 650 °C in optB88-vdW. That rate is an upper bound, and the pressure can be several powers of ten off, so any etching, onset or end of growth there is unsure. Near or below the simulated amounts of O*, DFT's layers rebuild the face or react, so their saturation is unsure, and a real face may go on reacting.", "rev-vdW-DF2": 473.0, "r²SCAN+rVV10": 548.0, "optB88-vdW": 473.0, "RPBE": 448.0}, {"member": "[RhCl(PF3)2]2", "rev-vdW-DF2": 623.0, "r²SCAN+rVV10": 698.0, "optB88-vdW": 648.0, "RPBE": 598.0}], "agreement": {"margin": 25.0, "all methods but RPBE": {"on_each_member's_sign": {"agree": 2, "disagree": 0}, "on_each_pair's_order": {"agree": 1, "disagree": 0}}, "all methods": {"on_each_member's_sign": {"agree": 2, "disagree": 0}, "on_each_pair's_order": {"agree": 1, "disagree": 0}}, "r²SCAN+rVV10 against rev-vdW-DF2": {"on_each_member's_sign": {"agree": 2, "disagree": 0}, "on_each_pair's_order": {"agree": 1, "disagree": 0}, "mean_difference": 75.0, "mean_absolute_difference_as_percent_of_the_mean_size": 13.7, "mean_absolute_difference_in_changes_between_members_as_percent_of_their_mean_size": 0.0}, "optB88-vdW against rev-vdW-DF2": {"on_each_member's_sign": {"agree": 2, "disagree": 0}, "on_each_pair's_order": {"agree": 1, "disagree": 0}, "mean_difference": 12.5, "mean_absolute_difference_as_percent_of_the_mean_size": 2.3, "mean_absolute_difference_in_changes_between_members_as_percent_of_their_mean_size": 16.7}, "RPBE against rev-vdW-DF2": {"on_each_member's_sign": {"agree": 2, "disagree": 0}, "on_each_pair's_order": {"agree": 1, "disagree": 0}, "mean_difference": -25.0, "mean_absolute_difference_as_percent_of_the_mean_size": 4.6, "mean_absolute_difference_in_changes_between_members_as_percent_of_their_mean_size": 0.0}}}, {"quantity": "the lowest temperature at which one dose of the precursor by itself leaves a C atom a nm² in broken ligands, in K", "methods_and_checks": ["Our own mean-field simulations of thermal ALD on one face of the film, every 25 °C from 50 to 650 °C, with rate constants from plane-wave DFT: rev-vdW-DF2's structures and vibrations, and each functional's single points. Doses are 10 Pa of the precursor for 2 s and 100 Pa of each co-reactant for 10 s. optB88-vdW is close kin to rev-vdW-DF2, and RPBE has no dispersion, which can give a molecule a false barrier to landing. The model has only the film's own surface and buries free carbon only where a quantity says so, so it can miss the decomposition that ends a real window. It assumes that by-products never return, so that an uphill cycle can run, that a dose of Si or B limits itself, and that just one layer of a compound film can react in a cycle, and mixes freely. It also assumes that H and a co-reactant's own species don't crowd the precursor's, though in DFT's layers they do. Many windows rest on that, so a note gives rev-vdW-DF2's value with shared crowding where it differs. Each cycle has its own list of steps, whose choice can change a carbon-bearing precursor's growth hundreds of times, and decide whether there is any. A full layer can jam, since a step's products need their whole size in it, which can give a false lack of growth. Growth counts as the film's where it's near its composition, the precursor doesn't go on depositing with its residues, and no one foreign solid stays favoured, with over one atom a nm² of its foreign elements on the face, through all the doses (in unlimited growth, the precursor's) of the last cycle, or of most of the last ones where they swing. One usually is after some dose, so a real film may be impure. Growth doesn't count as self-limited where a longer dose of the precursor, or of a co-reactant with Al or Zn, was found to raise the deposit steeply, to several layers. All four functionals put every checked deposition from a halide, a carbonyl or RuO4 too far uphill, by about half of its enthalpy's mean size, so a lack of growth, or etching, may be false even where they agree. This model missed our pass mark against published processes (70% of each outcome right, and temperatures within 50 K, better than guessing their median and 75% in order). So did an earlier version, whose cases guided its changes. It ran at its own doses, on flat faces, and is fitted to no case, but wasn't built blind to any. Growth counted, self-limited or not, at any temperature that the paper tried, unless one foreign solid stayed favoured. The figures are rev-vdW-DF2's. Its new cases are too few for a pass. Of 6 processes that grew the metal, it grew it in 3, but all of those are just old cases with one more dose. In 6 that grew an oxide or a nitride, it grew no metal, but nothing else either. For 7 precursors, its temperatures of decomposition were a mean 219 K from the published ones (42% of the absolute temperature; +162 K with its sign), or 120 K (23%; +40 K) if their carbon can become graphite, against 85 K for guessing their median. Many of the published ones are only upper bounds, and one is disputed. On the old cases, which are no test of the changes, it grew the metal in 19 of the 24 that did (RPBE in 4, and rev-vdW-DF2 in 2 if every adsorbate crowds every other), and wrongly in 3 of the 11 that didn't. It was off by 78 K (16%; +58 K) in 18 lowest reported temperatures of growth, against 47 K for guessing, and by 267 K (50%; +255 K) in 8 of decomposition, or 126 K (24%; +37 K) with graphite, against 86 K. Temperatures outside 50 to 650 °C count as those ends, and without graphite 9 of the 15 precursors didn't decompose below 650 °C. Most of the processes that grew the metal burn the ligands of Ru, Rh or Ir, and none confirms the model's growth from a chloride, or of a silicide or an aluminide. The model also missed our pass mark on published processes for Co, Cu, Ni, Pt, W and four nitrides, with no silicide or aluminide among them. They were listed beforehand, but the model was then changed after runs on closely related cycles, and a few weren't calculated. In rev-vdW-DF2 it grew the metal in 13 of 15 that did (7 if every adsorbate crowds every other, and 4 in RPBE), though two of those were only a Cu precursor's own decomposition. The count stayed at 13 until more of nitrogen's steps were added, which made it 14, but that came after these results had been seen, so the gain is no test. It grew the metal in just 2 of 12 more that had been set aside as poorer tests. It grew a conducting nitride in 2 of 10 that did, and only from 450 °C. Of 28 that gave an oxide, another nitride or nothing, it wrongly grew the conductor in 11 (4 with that crowding), and nothing in 14. With O₂ or O₃ as the only co-reactant, all 12 processes of Co, Cu, Ni and W really gave oxides, but it gave the metal in 7. It was off by a mean 122 K (23% of the absolute temperature; +89 K with its sign) in 11 lowest reported temperatures of growth, most of all on the nitrides, against 79 K for guessing their median. In 11 temperatures of decomposition, many only bounds and none on Cu or Ni, it was off by 264 K (51%; +264 K), or 135 K (26%; +84 K) with graphite, against 66 K. Those figures count as 650 °C the 2 that didn't grow below that, and the 7 that didn't decompose (1 with graphite)."], "members": [{"member": "Rh(C2H4)2(acac)", "note": "None up to 923 K in RPBE. Perhaps lower in rev-vdW-DF2, r²SCAN+rVV10 and optB88-vdW. The precursor's carbon has no sink in the model's main runs, so any that stays shuts the face, and limits the growth by assumption. A lack of deposition by the precursor alone, or a window's upper end, is therefore no sign that it's stable. In the other limit, if its carbon can also become graphite with no barrier, which may be too easy, the precursor alone first goes on depositing at 175 °C in rev-vdW-DF2. Only bare C atoms and chains become graphite, so any other fragments can jam the face, and delay that by over 100 K. Near or below the simulated amounts of O*, DFT's layers rebuild the face or react, so their saturation is unsure, and a real face may go on reacting.", "rev-vdW-DF2": 323.0, "r²SCAN+rVV10": 323.0, "optB88-vdW": 323.0}, {"member": "Rh(C2H4)2Cp", "note": "Perhaps lower in rev-vdW-DF2, r²SCAN+rVV10 and optB88-vdW. As the precursor lands, a ligand already lets go of much of its hold on the metal, so its binding includes that, and its first barriers aren't those of the whole molecule. Whether a search finds such a form is partly chance, and can make similar precursors' binding differ by over 2 eV. The precursor's carbon has no sink in the model's main runs, so any that stays shuts the face, and limits the growth by assumption. A lack of deposition by the precursor alone, or a window's upper end, is therefore no sign that it's stable. In the other limit, if its carbon can also become graphite with no barrier, which may be too easy, the precursor alone first goes on depositing at 225 °C in rev-vdW-DF2. Only bare C atoms and chains become graphite, so any other fragments can jam the face, and delay that by over 100 K.", "rev-vdW-DF2": 323.0, "r²SCAN+rVV10": 323.0, "optB88-vdW": 323.0, "RPBE": 373.0}, {"member": "Rh(CH2CHCH2)(CO)2", "note": "Perhaps lower in rev-vdW-DF2, r²SCAN+rVV10, optB88-vdW and RPBE. The precursor's carbon has no sink in the model's main runs, so any that stays shuts the face, and limits the growth by assumption. A lack of deposition by the precursor alone, or a window's upper end, is therefore no sign that it's stable. In the other limit, if its carbon can also become graphite with no barrier, which may be too easy, the precursor alone first goes on depositing at 175 °C in rev-vdW-DF2. Only bare C atoms and chains become graphite, so any other fragments can jam the face, and delay that by over 100 K. Near or below the simulated amounts of C* and O*, DFT's layers rebuild the face or react, so their saturation is unsure, and a real face may go on reacting.", "rev-vdW-DF2": 323.0, "r²SCAN+rVV10": 323.0, "optB88-vdW": 323.0, "RPBE": 323.0}, {"member": "Rh(CH2CHCH2)3", "note": "Perhaps lower in rev-vdW-DF2, r²SCAN+rVV10, optB88-vdW and RPBE. As the precursor lands, a ligand already lets go of much of its hold on the metal, so its binding includes that, and its first barriers aren't those of the whole molecule. Whether a search finds such a form is partly chance, and can make similar precursors' binding differ by over 2 eV. The precursor's carbon has no sink in the model's main runs, so any that stays shuts the face, and limits the growth by assumption. A lack of deposition by the precursor alone, or a window's upper end, is therefore no sign that it's stable. Only bare C atoms and chains become graphite, so any other fragments can jam the face, and delay that by over 100 K. Near or below the simulated amounts of C*, DFT's layers rebuild the face or react, so their saturation is unsure, and a real face may go on reacting.", "rev-vdW-DF2": 323.0, "r²SCAN+rVV10": 323.0, "optB88-vdW": 323.0, "RPBE": 323.0}, {"member": "Rh(CH2CHCHCH2)Cp", "note": "Perhaps lower in rev-vdW-DF2, r²SCAN+rVV10, optB88-vdW and RPBE. As the precursor lands, a ligand already lets go of much of its hold on the metal, so its binding includes that, and its first barriers aren't those of the whole molecule. Whether a search finds such a form is partly chance, and can make similar precursors' binding differ by over 2 eV. The precursor's carbon has no sink in the model's main runs, so any that stays shuts the face, and limits the growth by assumption. A lack of deposition by the precursor alone, or a window's upper end, is therefore no sign that it's stable. Only bare C atoms and chains become graphite, so any other fragments can jam the face, and delay that by over 100 K.", "rev-vdW-DF2": 323.0, "r²SCAN+rVV10": 323.0, "optB88-vdW": 323.0, "RPBE": 323.0}, {"member": "Rh(EtCp)(chd)", "note": "None up to 923 K in RPBE. Perhaps lower in rev-vdW-DF2, r²SCAN+rVV10 and optB88-vdW. The precursor's carbon has no sink in the model's main runs, so any that stays shuts the face, and limits the growth by assumption. A lack of deposition by the precursor alone, or a window's upper end, is therefore no sign that it's stable. Only bare C atoms and chains become graphite, so any other fragments can jam the face, and delay that by over 100 K.", "rev-vdW-DF2": 323.0, "r²SCAN+rVV10": 323.0, "optB88-vdW": 323.0}, {"member": "Rh(EtCp)(cod)", "note": "Perhaps lower in rev-vdW-DF2, r²SCAN+rVV10 and optB88-vdW. The precursor's carbon has no sink in the model's main runs, so any that stays shuts the face, and limits the growth by assumption. A lack of deposition by the precursor alone, or a window's upper end, is therefore no sign that it's stable. Only bare C atoms and chains become graphite, so any other fragments can jam the face, and delay that by over 100 K.", "rev-vdW-DF2": 323.0, "r²SCAN+rVV10": 323.0, "optB88-vdW": 323.0, "RPBE": 873.0}, {"member": "Rh(MeCp)(chd)", "note": "None up to 923 K in RPBE. Perhaps lower in rev-vdW-DF2, r²SCAN+rVV10 and optB88-vdW. The precursor's carbon has no sink in the model's main runs, so any that stays shuts the face, and limits the growth by assumption. A lack of deposition by the precursor alone, or a window's upper end, is therefore no sign that it's stable. Only bare C atoms and chains become graphite, so any other fragments can jam the face, and delay that by over 100 K.", "rev-vdW-DF2": 323.0, "r²SCAN+rVV10": 323.0, "optB88-vdW": 323.0}, {"member": "Rh(acac)(CO)2", "note": "Perhaps lower in rev-vdW-DF2, r²SCAN+rVV10, optB88-vdW and RPBE. The precursor's carbon has no sink in the model's main runs, so any that stays shuts the face, and limits the growth by assumption. A lack of deposition by the precursor alone, or a window's upper end, is therefore no sign that it's stable. In the other limit, if its carbon can also become graphite with no barrier, which may be too easy, the precursor alone first goes on depositing at 125 °C in rev-vdW-DF2. Only bare C atoms and chains become graphite, so any other fragments can jam the face, and delay that by over 100 K. Near or below the simulated amounts of C* and O*, DFT's layers rebuild the face or react, so their saturation is unsure, and a real face may go on reacting.", "rev-vdW-DF2": 323.0, "r²SCAN+rVV10": 323.0, "optB88-vdW": 323.0, "RPBE": 323.0}, {"member": "Rh(acac)(cod)", "note": "None up to 923 K in RPBE. Perhaps lower in rev-vdW-DF2, r²SCAN+rVV10 and optB88-vdW. The precursor's carbon has no sink in the model's main runs, so any that stays shuts the face, and limits the growth by assumption. A lack of deposition by the precursor alone, or a window's upper end, is therefore no sign that it's stable. Only bare C atoms and chains become graphite, so any other fragments can jam the face, and delay that by over 100 K. Near or below the simulated amounts of O*, DFT's layers rebuild the face or react, so their saturation is unsure, and a real face may go on reacting.", "rev-vdW-DF2": 323.0, "r²SCAN+rVV10": 323.0, "optB88-vdW": 323.0}, {"member": "Rh(acac)3", "note": "None up to 923 K in RPBE. Perhaps lower in rev-vdW-DF2, r²SCAN+rVV10 and optB88-vdW. The precursor's carbon has no sink in the model's main runs, so any that stays shuts the face, and limits the growth by assumption. A lack of deposition by the precursor alone, or a window's upper end, is therefore no sign that it's stable. In the other limit, if its carbon can also become graphite with no barrier, which may be too easy, the precursor alone first goes on depositing at 225 °C in rev-vdW-DF2. Only bare C atoms and chains become graphite, so any other fragments can jam the face, and delay that by over 100 K. Near or below the simulated amounts of O*, DFT's layers rebuild the face or react, so their saturation is unsure, and a real face may go on reacting.", "rev-vdW-DF2": 323.0, "r²SCAN+rVV10": 323.0, "optB88-vdW": 323.0}, {"member": "Rh(cod)Cp", "note": "None up to 923 K in RPBE. Perhaps lower in rev-vdW-DF2, r²SCAN+rVV10 and optB88-vdW. The precursor's carbon has no sink in the model's main runs, so any that stays shuts the face, and limits the growth by assumption. A lack of deposition by the precursor alone, or a window's upper end, is therefore no sign that it's stable. Only bare C atoms and chains become graphite, so any other fragments can jam the face, and delay that by over 100 K.", "rev-vdW-DF2": 323.0, "r²SCAN+rVV10": 323.0, "optB88-vdW": 323.0}, {"member": "Rh(hfac)(CO)2", "note": "Perhaps lower in rev-vdW-DF2, r²SCAN+rVV10, optB88-vdW and RPBE. The precursor's carbon has no sink in the model's main runs, so any that stays shuts the face, and limits the growth by assumption. A lack of deposition by the precursor alone, or a window's upper end, is therefore no sign that it's stable. In the other limit, if its carbon can also become graphite with no barrier, which may be too easy, the precursor alone still stops up to 650 °C in rev-vdW-DF2. Other residues, or fragments that don't reach bare C, can still shut the face, so that is no sign of stability either. Near or below the simulated amounts of O*, DFT's layers rebuild the face or react, so their saturation is unsure, and a real face may go on reacting.", "rev-vdW-DF2": 323.0, "r²SCAN+rVV10": 323.0, "optB88-vdW": 323.0, "RPBE": 323.0}, {"member": "RhCp(CO)2", "note": "Perhaps lower in rev-vdW-DF2 and RPBE. As the precursor lands, a ligand already lets go of much of its hold on the metal, so its binding includes that, and its first barriers aren't those of the whole molecule. Whether a search finds such a form is partly chance, and can make similar precursors' binding differ by over 2 eV. The precursor's carbon has no sink in the model's main runs, so any that stays shuts the face, and limits the growth by assumption. A lack of deposition by the precursor alone, or a window's upper end, is therefore no sign that it's stable. In the other limit, if its carbon can also become graphite with no barrier, which may be too easy, the precursor alone first goes on depositing at 250 °C in rev-vdW-DF2. Only bare C atoms and chains become graphite, so any other fragments can jam the face, and delay that by over 100 K. Near or below the simulated amounts of O*, DFT's layers rebuild the face or react, so their saturation is unsure, and a real face may go on reacting.", "rev-vdW-DF2": 323.0, "r²SCAN+rVV10": 348.0, "optB88-vdW": 348.0, "RPBE": 323.0}, {"member": "[RhCl(CO)2]2", "note": "None up to 923 K in rev-vdW-DF2, r²SCAN+rVV10, optB88-vdW and RPBE. The precursor's carbon has no sink in the model's main runs, so any that stays shuts the face, and limits the growth by assumption. A lack of deposition by the precursor alone, or a window's upper end, is therefore no sign that it's stable. Only bare C atoms and chains become graphite, so any other fragments can jam the face, and delay that by over 100 K. RhCl3 (which is assumed to be as volatile as RhI3) leaves as fast as its vapour pressure in the model allows at 475 to 575 °C in rev-vdW-DF2; 550 to 650 °C in r²SCAN+rVV10; 525 to 650 °C in optB88-vdW. That rate is an upper bound, and the pressure can be several powers of ten off, so any etching, onset or end of growth there is unsure. Near or below the simulated amounts of O*, DFT's layers rebuild the face or react, so their saturation is unsure, and a real face may go on reacting."}], "agreement": {"margin": 25.0, "all methods but RPBE": {"on_each_member's_sign": {"agree": 14, "disagree": 0}, "on_each_pair's_order": {"agree": 0, "disagree": 0, "too_close_to_tell": 91}}, "all methods": {"on_each_member's_sign": {"agree": 14, "disagree": 0}, "on_each_pair's_order": {"agree": 0, "disagree": 0, "too_close_to_tell": 91}}, "r²SCAN+rVV10 against rev-vdW-DF2": {"on_each_member's_sign": {"agree": 14, "disagree": 0}, "on_each_pair's_order": {"agree": 0, "disagree": 0, "too_close_to_tell": 91}, "mean_difference": 1.79, "mean_absolute_difference_as_percent_of_the_mean_size": 0.6, "mean_absolute_difference_in_changes_between_members_as_percent_of_their_mean_size": null}, "optB88-vdW against rev-vdW-DF2": {"on_each_member's_sign": {"agree": 14, "disagree": 0}, "on_each_pair's_order": {"agree": 0, "disagree": 0, "too_close_to_tell": 91}, "mean_difference": 1.79, "mean_absolute_difference_as_percent_of_the_mean_size": 0.6, "mean_absolute_difference_in_changes_between_members_as_percent_of_their_mean_size": null}, "RPBE against rev-vdW-DF2": {"on_each_member's_sign": {"agree": 8, "disagree": 0}, "on_each_pair's_order": {"agree": 0, "disagree": 0, "too_close_to_tell": 28}, "mean_difference": 75.0, "mean_absolute_difference_as_percent_of_the_mean_size": 23.2, "mean_absolute_difference_in_changes_between_members_as_percent_of_their_mean_size": null}}}, {"quantity": "the lowest temperature at which the precursor by itself goes on depositing if its carbon can also become graphite with no barrier, in K", "methods_and_checks": ["Our own mean-field simulations of thermal ALD on one face of the film, every 25 °C from 50 to 650 °C, with rate constants from plane-wave DFT: rev-vdW-DF2's structures and vibrations, and each functional's single points. Doses are 10 Pa of the precursor for 2 s and 100 Pa of each co-reactant for 10 s. optB88-vdW is close kin to rev-vdW-DF2, and RPBE has no dispersion, which can give a molecule a false barrier to landing. The model has only the film's own surface and buries free carbon only where a quantity says so, so it can miss the decomposition that ends a real window. It assumes that by-products never return, so that an uphill cycle can run, that a dose of Si or B limits itself, and that just one layer of a compound film can react in a cycle, and mixes freely. It also assumes that H and a co-reactant's own species don't crowd the precursor's, though in DFT's layers they do. Many windows rest on that, so a note gives rev-vdW-DF2's value with shared crowding where it differs. Each cycle has its own list of steps, whose choice can change a carbon-bearing precursor's growth hundreds of times, and decide whether there is any. A full layer can jam, since a step's products need their whole size in it, which can give a false lack of growth. Growth counts as the film's where it's near its composition, the precursor doesn't go on depositing with its residues, and no one foreign solid stays favoured, with over one atom a nm² of its foreign elements on the face, through all the doses (in unlimited growth, the precursor's) of the last cycle, or of most of the last ones where they swing. One usually is after some dose, so a real film may be impure. Growth doesn't count as self-limited where a longer dose of the precursor, or of a co-reactant with Al or Zn, was found to raise the deposit steeply, to several layers. All four functionals put every checked deposition from a halide, a carbonyl or RuO4 too far uphill, by about half of its enthalpy's mean size, so a lack of growth, or etching, may be false even where they agree. This model missed our pass mark against published processes (70% of each outcome right, and temperatures within 50 K, better than guessing their median and 75% in order). So did an earlier version, whose cases guided its changes. It ran at its own doses, on flat faces, and is fitted to no case, but wasn't built blind to any. Growth counted, self-limited or not, at any temperature that the paper tried, unless one foreign solid stayed favoured. The figures are rev-vdW-DF2's. Its new cases are too few for a pass. Of 6 processes that grew the metal, it grew it in 3, but all of those are just old cases with one more dose. In 6 that grew an oxide or a nitride, it grew no metal, but nothing else either. For 7 precursors, its temperatures of decomposition were a mean 219 K from the published ones (42% of the absolute temperature; +162 K with its sign), or 120 K (23%; +40 K) if their carbon can become graphite, against 85 K for guessing their median. Many of the published ones are only upper bounds, and one is disputed. On the old cases, which are no test of the changes, it grew the metal in 19 of the 24 that did (RPBE in 4, and rev-vdW-DF2 in 2 if every adsorbate crowds every other), and wrongly in 3 of the 11 that didn't. It was off by 78 K (16%; +58 K) in 18 lowest reported temperatures of growth, against 47 K for guessing, and by 267 K (50%; +255 K) in 8 of decomposition, or 126 K (24%; +37 K) with graphite, against 86 K. Temperatures outside 50 to 650 °C count as those ends, and without graphite 9 of the 15 precursors didn't decompose below 650 °C. Most of the processes that grew the metal burn the ligands of Ru, Rh or Ir, and none confirms the model's growth from a chloride, or of a silicide or an aluminide. The model also missed our pass mark on published processes for Co, Cu, Ni, Pt, W and four nitrides, with no silicide or aluminide among them. They were listed beforehand, but the model was then changed after runs on closely related cycles, and a few weren't calculated. In rev-vdW-DF2 it grew the metal in 13 of 15 that did (7 if every adsorbate crowds every other, and 4 in RPBE), though two of those were only a Cu precursor's own decomposition. The count stayed at 13 until more of nitrogen's steps were added, which made it 14, but that came after these results had been seen, so the gain is no test. It grew the metal in just 2 of 12 more that had been set aside as poorer tests. It grew a conducting nitride in 2 of 10 that did, and only from 450 °C. Of 28 that gave an oxide, another nitride or nothing, it wrongly grew the conductor in 11 (4 with that crowding), and nothing in 14. With O₂ or O₃ as the only co-reactant, all 12 processes of Co, Cu, Ni and W really gave oxides, but it gave the metal in 7. It was off by a mean 122 K (23% of the absolute temperature; +89 K with its sign) in 11 lowest reported temperatures of growth, most of all on the nitrides, against 79 K for guessing their median. In 11 temperatures of decomposition, many only bounds and none on Cu or Ni, it was off by 264 K (51%; +264 K), or 135 K (26%; +84 K) with graphite, against 66 K. Those figures count as 650 °C the 2 that didn't grow below that, and the 7 that didn't decompose (1 with graphite)."], "members": [{"member": "Rh(C2H4)2(acac)", "note": "No temperature can be given in RPBE. The precursor's carbon has no sink in the model's main runs, so any that stays shuts the face, and limits the growth by assumption. A lack of deposition by the precursor alone, or a window's upper end, is therefore no sign that it's stable. In the other limit, if its carbon can also become graphite with no barrier, which may be too easy, the precursor alone first goes on depositing at 175 °C in rev-vdW-DF2. Only bare C atoms and chains become graphite, so any other fragments can jam the face, and delay that by over 100 K. Near or below the simulated amounts of O*, DFT's layers rebuild the face or react, so their saturation is unsure, and a real face may go on reacting.", "rev-vdW-DF2": 448.0, "r²SCAN+rVV10": 473.0, "optB88-vdW": 423.0}, {"member": "Rh(C2H4)2Cp", "note": "With shared crowding, 473 K. As the precursor lands, a ligand already lets go of much of its hold on the metal, so its binding includes that, and its first barriers aren't those of the whole molecule. Whether a search finds such a form is partly chance, and can make similar precursors' binding differ by over 2 eV. The precursor's carbon has no sink in the model's main runs, so any that stays shuts the face, and limits the growth by assumption. A lack of deposition by the precursor alone, or a window's upper end, is therefore no sign that it's stable. In the other limit, if its carbon can also become graphite with no barrier, which may be too easy, the precursor alone first goes on depositing at 225 °C in rev-vdW-DF2. Only bare C atoms and chains become graphite, so any other fragments can jam the face, and delay that by over 100 K.", "rev-vdW-DF2": 498.0, "r²SCAN+rVV10": 523.0, "optB88-vdW": 448.0, "RPBE": 473.0}, {"member": "Rh(CH2CHCH2)(CO)2", "note": "With shared crowding, 498 K. The precursor's carbon has no sink in the model's main runs, so any that stays shuts the face, and limits the growth by assumption. A lack of deposition by the precursor alone, or a window's upper end, is therefore no sign that it's stable. In the other limit, if its carbon can also become graphite with no barrier, which may be too easy, the precursor alone first goes on depositing at 175 °C in rev-vdW-DF2. Only bare C atoms and chains become graphite, so any other fragments can jam the face, and delay that by over 100 K. Near or below the simulated amounts of C* and O*, DFT's layers rebuild the face or react, so their saturation is unsure, and a real face may go on reacting.", "rev-vdW-DF2": 448.0, "r²SCAN+rVV10": 448.0, "optB88-vdW": 448.0, "RPBE": 473.0}, {"member": "Rh(CH2CHCH2)3", "note": "With shared crowding, 498 K. As the precursor lands, a ligand already lets go of much of its hold on the metal, so its binding includes that, and its first barriers aren't those of the whole molecule. Whether a search finds such a form is partly chance, and can make similar precursors' binding differ by over 2 eV. The precursor's carbon has no sink in the model's main runs, so any that stays shuts the face, and limits the growth by assumption. A lack of deposition by the precursor alone, or a window's upper end, is therefore no sign that it's stable. Only bare C atoms and chains become graphite, so any other fragments can jam the face, and delay that by over 100 K. Near or below the simulated amounts of C*, DFT's layers rebuild the face or react, so their saturation is unsure, and a real face may go on reacting.", "rev-vdW-DF2": 473.0, "r²SCAN+rVV10": 473.0, "optB88-vdW": 473.0, "RPBE": 473.0}, {"member": "Rh(CH2CHCHCH2)Cp", "note": "As the precursor lands, a ligand already lets go of much of its hold on the metal, so its binding includes that, and its first barriers aren't those of the whole molecule. Whether a search finds such a form is partly chance, and can make similar precursors' binding differ by over 2 eV. The precursor's carbon has no sink in the model's main runs, so any that stays shuts the face, and limits the growth by assumption. A lack of deposition by the precursor alone, or a window's upper end, is therefore no sign that it's stable. Only bare C atoms and chains become graphite, so any other fragments can jam the face, and delay that by over 100 K.", "rev-vdW-DF2": 548.0, "r²SCAN+rVV10": 623.0, "optB88-vdW": 473.0, "RPBE": 473.0}, {"member": "Rh(EtCp)(chd)", "note": "No temperature can be given in RPBE. With shared crowding, 573 K. The precursor's carbon has no sink in the model's main runs, so any that stays shuts the face, and limits the growth by assumption. A lack of deposition by the precursor alone, or a window's upper end, is therefore no sign that it's stable. Only bare C atoms and chains become graphite, so any other fragments can jam the face, and delay that by over 100 K.", "rev-vdW-DF2": 548.0, "r²SCAN+rVV10": 598.0, "optB88-vdW": 548.0}, {"member": "Rh(EtCp)(cod)", "note": "No temperature can be given in RPBE. With shared crowding, 573 K. The precursor's carbon has no sink in the model's main runs, so any that stays shuts the face, and limits the growth by assumption. A lack of deposition by the precursor alone, or a window's upper end, is therefore no sign that it's stable. Only bare C atoms and chains become graphite, so any other fragments can jam the face, and delay that by over 100 K.", "rev-vdW-DF2": 548.0, "r²SCAN+rVV10": 598.0, "optB88-vdW": 548.0}, {"member": "Rh(MeCp)(chd)", "note": "No temperature can be given in RPBE. The precursor's carbon has no sink in the model's main runs, so any that stays shuts the face, and limits the growth by assumption. A lack of deposition by the precursor alone, or a window's upper end, is therefore no sign that it's stable. Only bare C atoms and chains become graphite, so any other fragments can jam the face, and delay that by over 100 K.", "rev-vdW-DF2": 548.0, "r²SCAN+rVV10": 573.0, "optB88-vdW": 548.0}, {"member": "Rh(acac)(CO)2", "note": "The precursor's carbon has no sink in the model's main runs, so any that stays shuts the face, and limits the growth by assumption. A lack of deposition by the precursor alone, or a window's upper end, is therefore no sign that it's stable. In the other limit, if its carbon can also become graphite with no barrier, which may be too easy, the precursor alone first goes on depositing at 125 °C in rev-vdW-DF2. Only bare C atoms and chains become graphite, so any other fragments can jam the face, and delay that by over 100 K. Near or below the simulated amounts of C* and O*, DFT's layers rebuild the face or react, so their saturation is unsure, and a real face may go on reacting.", "rev-vdW-DF2": 398.0, "r²SCAN+rVV10": 448.0, "optB88-vdW": 448.0, "RPBE": 398.0}, {"member": "Rh(acac)(cod)", "note": "No temperature can be given in RPBE. The precursor's carbon has no sink in the model's main runs, so any that stays shuts the face, and limits the growth by assumption. A lack of deposition by the precursor alone, or a window's upper end, is therefore no sign that it's stable. Only bare C atoms and chains become graphite, so any other fragments can jam the face, and delay that by over 100 K. Near or below the simulated amounts of O*, DFT's layers rebuild the face or react, so their saturation is unsure, and a real face may go on reacting.", "rev-vdW-DF2": 548.0, "r²SCAN+rVV10": 598.0, "optB88-vdW": 548.0}, {"member": "Rh(acac)3", "note": "No temperature can be given in RPBE. The precursor's carbon has no sink in the model's main runs, so any that stays shuts the face, and limits the growth by assumption. A lack of deposition by the precursor alone, or a window's upper end, is therefore no sign that it's stable. In the other limit, if its carbon can also become graphite with no barrier, which may be too easy, the precursor alone first goes on depositing at 225 °C in rev-vdW-DF2. Only bare C atoms and chains become graphite, so any other fragments can jam the face, and delay that by over 100 K. Near or below the simulated amounts of O*, DFT's layers rebuild the face or react, so their saturation is unsure, and a real face may go on reacting.", "rev-vdW-DF2": 498.0, "r²SCAN+rVV10": 523.0, "optB88-vdW": 473.0}, {"member": "Rh(cod)Cp", "note": "No temperature can be given in RPBE. The precursor's carbon has no sink in the model's main runs, so any that stays shuts the face, and limits the growth by assumption. A lack of deposition by the precursor alone, or a window's upper end, is therefore no sign that it's stable. Only bare C atoms and chains become graphite, so any other fragments can jam the face, and delay that by over 100 K.", "rev-vdW-DF2": 548.0, "r²SCAN+rVV10": 598.0, "optB88-vdW": 573.0}, {"member": "Rh(hfac)(CO)2", "note": "No temperature can be given in rev-vdW-DF2, r²SCAN+rVV10, optB88-vdW and RPBE. The precursor's carbon has no sink in the model's main runs, so any that stays shuts the face, and limits the growth by assumption. A lack of deposition by the precursor alone, or a window's upper end, is therefore no sign that it's stable. In the other limit, if its carbon can also become graphite with no barrier, which may be too easy, the precursor alone still stops up to 650 °C in rev-vdW-DF2. Other residues, or fragments that don't reach bare C, can still shut the face, so that is no sign of stability either. Near or below the simulated amounts of O*, DFT's layers rebuild the face or react, so their saturation is unsure, and a real face may go on reacting."}, {"member": "RhCp(CO)2", "note": "As the precursor lands, a ligand already lets go of much of its hold on the metal, so its binding includes that, and its first barriers aren't those of the whole molecule. Whether a search finds such a form is partly chance, and can make similar precursors' binding differ by over 2 eV. The precursor's carbon has no sink in the model's main runs, so any that stays shuts the face, and limits the growth by assumption. A lack of deposition by the precursor alone, or a window's upper end, is therefore no sign that it's stable. In the other limit, if its carbon can also become graphite with no barrier, which may be too easy, the precursor alone first goes on depositing at 250 °C in rev-vdW-DF2. Only bare C atoms and chains become graphite, so any other fragments can jam the face, and delay that by over 100 K. Near or below the simulated amounts of O*, DFT's layers rebuild the face or react, so their saturation is unsure, and a real face may go on reacting.", "rev-vdW-DF2": 523.0, "r²SCAN+rVV10": 548.0, "optB88-vdW": 498.0, "RPBE": 498.0}, {"member": "[RhCl(CO)2]2", "note": "The precursor's carbon has no sink in the model's main runs, so any that stays shuts the face, and limits the growth by assumption. A lack of deposition by the precursor alone, or a window's upper end, is therefore no sign that it's stable. Only bare C atoms and chains become graphite, so any other fragments can jam the face, and delay that by over 100 K. RhCl3 (which is assumed to be as volatile as RhI3) leaves as fast as its vapour pressure in the model allows at 475 to 575 °C in rev-vdW-DF2; 550 to 650 °C in r²SCAN+rVV10; 525 to 650 °C in optB88-vdW. That rate is an upper bound, and the pressure can be several powers of ten off, so any etching, onset or end of growth there is unsure. Near or below the simulated amounts of O*, DFT's layers rebuild the face or react, so their saturation is unsure, and a real face may go on reacting.", "rev-vdW-DF2": 473.0, "r²SCAN+rVV10": 548.0, "optB88-vdW": 473.0, "RPBE": 448.0}], "agreement": {"margin": 25.0, "all methods but RPBE": {"on_each_member's_sign": {"agree": 14, "disagree": 0}, "on_each_pair's_order": {"agree": 39, "disagree": 1, "too_close_to_tell": 51}}, "all methods": {"on_each_member's_sign": {"agree": 14, "disagree": 0}, "on_each_pair's_order": {"agree": 38, "disagree": 1, "too_close_to_tell": 52}}, "r²SCAN+rVV10 against rev-vdW-DF2": {"on_each_member's_sign": {"agree": 14, "disagree": 0}, "on_each_pair's_order": {"agree": 52, "disagree": 0, "too_close_to_tell": 39}, "mean_difference": 37.5, "mean_absolute_difference_as_percent_of_the_mean_size": 7.4, "mean_absolute_difference_in_changes_between_members_as_percent_of_their_mean_size": 48.3}, "optB88-vdW against rev-vdW-DF2": {"on_each_member's_sign": {"agree": 14, "disagree": 0}, "on_each_pair's_order": {"agree": 40, "disagree": 0, "too_close_to_tell": 51}, "mean_difference": -8.93, "mean_absolute_difference_as_percent_of_the_mean_size": 3.9, "mean_absolute_difference_in_changes_between_members_as_percent_of_their_mean_size": 59.2}, "RPBE against rev-vdW-DF2": {"on_each_member's_sign": {"agree": 7, "disagree": 0}, "on_each_pair's_order": {"agree": 7, "disagree": 0, "too_close_to_tell": 14}, "mean_difference": -17.9, "mean_absolute_difference_as_percent_of_the_mean_size": 5.2, "mean_absolute_difference_in_changes_between_members_as_percent_of_their_mean_size": 60.0}}}, {"quantity": "the width of the film's window of self-limited growth up to 400 °C, in K (25 for each temperature in it)", "methods_and_checks": ["Our own mean-field simulations of thermal ALD on one face of the film, every 25 °C from 50 to 650 °C, with rate constants from plane-wave DFT: rev-vdW-DF2's structures and vibrations, and each functional's single points. Doses are 10 Pa of the precursor for 2 s and 100 Pa of each co-reactant for 10 s. optB88-vdW is close kin to rev-vdW-DF2, and RPBE has no dispersion, which can give a molecule a false barrier to landing. The model has only the film's own surface and buries free carbon only where a quantity says so, so it can miss the decomposition that ends a real window. It assumes that by-products never return, so that an uphill cycle can run, that a dose of Si or B limits itself, and that just one layer of a compound film can react in a cycle, and mixes freely. It also assumes that H and a co-reactant's own species don't crowd the precursor's, though in DFT's layers they do. Many windows rest on that, so a note gives rev-vdW-DF2's value with shared crowding where it differs. Each cycle has its own list of steps, whose choice can change a carbon-bearing precursor's growth hundreds of times, and decide whether there is any. A full layer can jam, since a step's products need their whole size in it, which can give a false lack of growth. Growth counts as the film's where it's near its composition, the precursor doesn't go on depositing with its residues, and no one foreign solid stays favoured, with over one atom a nm² of its foreign elements on the face, through all the doses (in unlimited growth, the precursor's) of the last cycle, or of most of the last ones where they swing. One usually is after some dose, so a real film may be impure. Growth doesn't count as self-limited where a longer dose of the precursor, or of a co-reactant with Al or Zn, was found to raise the deposit steeply, to several layers. All four functionals put every checked deposition from a halide, a carbonyl or RuO4 too far uphill, by about half of its enthalpy's mean size, so a lack of growth, or etching, may be false even where they agree. This model missed our pass mark against published processes (70% of each outcome right, and temperatures within 50 K, better than guessing their median and 75% in order). So did an earlier version, whose cases guided its changes. It ran at its own doses, on flat faces, and is fitted to no case, but wasn't built blind to any. Growth counted, self-limited or not, at any temperature that the paper tried, unless one foreign solid stayed favoured. The figures are rev-vdW-DF2's. Its new cases are too few for a pass. Of 6 processes that grew the metal, it grew it in 3, but all of those are just old cases with one more dose. In 6 that grew an oxide or a nitride, it grew no metal, but nothing else either. For 7 precursors, its temperatures of decomposition were a mean 219 K from the published ones (42% of the absolute temperature; +162 K with its sign), or 120 K (23%; +40 K) if their carbon can become graphite, against 85 K for guessing their median. Many of the published ones are only upper bounds, and one is disputed. On the old cases, which are no test of the changes, it grew the metal in 19 of the 24 that did (RPBE in 4, and rev-vdW-DF2 in 2 if every adsorbate crowds every other), and wrongly in 3 of the 11 that didn't. It was off by 78 K (16%; +58 K) in 18 lowest reported temperatures of growth, against 47 K for guessing, and by 267 K (50%; +255 K) in 8 of decomposition, or 126 K (24%; +37 K) with graphite, against 86 K. Temperatures outside 50 to 650 °C count as those ends, and without graphite 9 of the 15 precursors didn't decompose below 650 °C. Most of the processes that grew the metal burn the ligands of Ru, Rh or Ir, and none confirms the model's growth from a chloride, or of a silicide or an aluminide. The model also missed our pass mark on published processes for Co, Cu, Ni, Pt, W and four nitrides, with no silicide or aluminide among them. They were listed beforehand, but the model was then changed after runs on closely related cycles, and a few weren't calculated. In rev-vdW-DF2 it grew the metal in 13 of 15 that did (7 if every adsorbate crowds every other, and 4 in RPBE), though two of those were only a Cu precursor's own decomposition. The count stayed at 13 until more of nitrogen's steps were added, which made it 14, but that came after these results had been seen, so the gain is no test. It grew the metal in just 2 of 12 more that had been set aside as poorer tests. It grew a conducting nitride in 2 of 10 that did, and only from 450 °C. Of 28 that gave an oxide, another nitride or nothing, it wrongly grew the conductor in 11 (4 with that crowding), and nothing in 14. With O₂ or O₃ as the only co-reactant, all 12 processes of Co, Cu, Ni and W really gave oxides, but it gave the metal in 7. It was off by a mean 122 K (23% of the absolute temperature; +89 K with its sign) in 11 lowest reported temperatures of growth, most of all on the nitrides, against 79 K for guessing their median. In 11 temperatures of decomposition, many only bounds and none on Cu or Ni, it was off by 264 K (51%; +264 K), or 135 K (26%; +84 K) with graphite, against 66 K. Those figures count as 650 °C the 2 that didn't grow below that, and the 7 that didn't decompose (1 with graphite)."], "members": [{"member": "Rh(C2H4)2(acac)", "note": "The precursor's own deposition leaves 100 K of rev-vdW-DF2's window if its carbon can also become graphite with no barrier. At 250 °C rev-vdW-DF2 favours solid C after Rh(C2H4)2(acac), by 0.66 eV an atom; and RhO2 after O3, by 0.48 eV an atom. The model keeps such atoms on top, for another dose to remove, so a real film may be less pure, or that solid. The precursor's carbon has no sink in the model's main runs, so any that stays shuts the face, and limits the growth by assumption. A lack of deposition by the precursor alone, or a window's upper end, is therefore no sign that it's stable. In the other limit, if its carbon can also become graphite with no barrier, which may be too easy, the precursor alone first goes on depositing at 175 °C in rev-vdW-DF2. Only bare C atoms and chains become graphite, so any other fragments can jam the face, and delay that by over 100 K. RhO2 leaves as fast as its vapour pressure in the model allows at 350 to 450 °C in RPBE. That rate is an upper bound, and the pressure can be several powers of ten off, so any etching, onset or end of growth there is unsure. Near or below the simulated amounts of O*, DFT's layers rebuild the face or react, so their saturation is unsure, and a real face may go on reacting.", "rev-vdW-DF2": 350.0, "r²SCAN+rVV10": 350.0, "RPBE": 0.0}, {"member": "Rh(C2H4)2Cp", "note": "With shared crowding, 250 K. The precursor's own deposition leaves 125 K of rev-vdW-DF2's window if its carbon can also become graphite with no barrier. The model keeps such atoms on top, for another dose to remove, so a real film may be less pure, or that solid. As the precursor lands, a ligand already lets go of much of its hold on the metal, so its binding includes that, and its first barriers aren't those of the whole molecule. Whether a search finds such a form is partly chance, and can make similar precursors' binding differ by over 2 eV. The precursor's carbon has no sink in the model's main runs, so any that stays shuts the face, and limits the growth by assumption. A lack of deposition by the precursor alone, or a window's upper end, is therefore no sign that it's stable. In the other limit, if its carbon can also become graphite with no barrier, which may be too easy, the precursor alone first goes on depositing at 225 °C in rev-vdW-DF2. Only bare C atoms and chains become graphite, so any other fragments can jam the face, and delay that by over 100 K. RhO2 leaves as fast as its vapour pressure in the model allows at 350 to 450 °C in RPBE. That rate is an upper bound, and the pressure can be several powers of ten off, so any etching, onset or end of growth there is unsure. Up to 400 °C the film is etched as RhO2 in only some functionals (400 °C in RPBE), so that may be their error. At 400 °C that gas's vapour pressure is about 1e-16 Pa in rev-vdW-DF2, 1e-21 Pa in r²SCAN+rVV10, 1e-17 Pa in optB88-vdW and 1e-4 Pa in RPBE. Near or below the simulated amounts of O*, DFT's layers rebuild the face or react, so their saturation is unsure, and a real face may go on reacting.", "rev-vdW-DF2": 300.0, "optB88-vdW": 300.0}, {"member": "Rh(CH2CHCH2)(CO)2", "note": "The precursor's own deposition leaves 150 K of rev-vdW-DF2's window if its carbon can also become graphite with no barrier. At 225 °C rev-vdW-DF2 favours solid C after Rh(CH2CHCH2)(CO)2, by 0.90 eV an atom; and RhO2 after O3, by 0.50 eV an atom. The model keeps such atoms on top, for another dose to remove, so a real film may be less pure, or that solid. The precursor's carbon has no sink in the model's main runs, so any that stays shuts the face, and limits the growth by assumption. A lack of deposition by the precursor alone, or a window's upper end, is therefore no sign that it's stable. In the other limit, if its carbon can also become graphite with no barrier, which may be too easy, the precursor alone first goes on depositing at 175 °C in rev-vdW-DF2. Only bare C atoms and chains become graphite, so any other fragments can jam the face, and delay that by over 100 K. RhO2 leaves as fast as its vapour pressure in the model allows at 350 to 450 °C in RPBE. That rate is an upper bound, and the pressure can be several powers of ten off, so any etching, onset or end of growth there is unsure. Near or below the simulated amounts of C* and O*, DFT's layers rebuild the face or react, so their saturation is unsure, and a real face may go on reacting.", "RPBE": 350.0}, {"member": "Rh(CH2CHCH2)3", "note": "The precursor's own deposition leaves 150 K of rev-vdW-DF2's window if its carbon can also become graphite with no barrier. At 225 °C rev-vdW-DF2 favours solid C after Rh(CH2CHCH2)3, by 0.76 eV an atom; and RhO2 after O3, by 0.50 eV an atom. The model keeps such atoms on top, for another dose to remove, so a real film may be less pure, or that solid. As the precursor lands, a ligand already lets go of much of its hold on the metal, so its binding includes that, and its first barriers aren't those of the whole molecule. Whether a search finds such a form is partly chance, and can make similar precursors' binding differ by over 2 eV. The precursor's carbon has no sink in the model's main runs, so any that stays shuts the face, and limits the growth by assumption. A lack of deposition by the precursor alone, or a window's upper end, is therefore no sign that it's stable. Only bare C atoms and chains become graphite, so any other fragments can jam the face, and delay that by over 100 K. RhO2 leaves as fast as its vapour pressure in the model allows at 350 to 450 °C in RPBE. That rate is an upper bound, and the pressure can be several powers of ten off, so any etching, onset or end of growth there is unsure. Up to 400 °C the film is etched as RhO2 in only some functionals (400 °C in RPBE), so that may be their error. At 400 °C that gas's vapour pressure is about 1e-16 Pa in rev-vdW-DF2, 1e-21 Pa in r²SCAN+rVV10, 1e-17 Pa in optB88-vdW and 1e-4 Pa in RPBE. Near or below the simulated amounts of C* and O*, DFT's layers rebuild the face or react, so their saturation is unsure, and a real face may go on reacting."}, {"member": "Rh(CH2CHCHCH2)Cp", "note": "The precursor's own deposition leaves 175 K of rev-vdW-DF2's window if its carbon can also become graphite with no barrier. At 250 °C rev-vdW-DF2 favours solid C after Rh(CH2CHCHCH2)Cp, by 0.95 eV an atom; and RhO2 after O3, by 0.48 eV an atom. The model keeps such atoms on top, for another dose to remove, so a real film may be less pure, or that solid. As the precursor lands, a ligand already lets go of much of its hold on the metal, so its binding includes that, and its first barriers aren't those of the whole molecule. Whether a search finds such a form is partly chance, and can make similar precursors' binding differ by over 2 eV. The precursor's carbon has no sink in the model's main runs, so any that stays shuts the face, and limits the growth by assumption. A lack of deposition by the precursor alone, or a window's upper end, is therefore no sign that it's stable. Only bare C atoms and chains become graphite, so any other fragments can jam the face, and delay that by over 100 K. RhO2 leaves as fast as its vapour pressure in the model allows at 350 to 450 °C in RPBE. That rate is an upper bound, and the pressure can be several powers of ten off, so any etching, onset or end of growth there is unsure. Up to 400 °C the film is etched as RhO2 in only some functionals (400 °C in RPBE), so that may be their error. At 400 °C that gas's vapour pressure is about 1e-16 Pa in rev-vdW-DF2, 1e-21 Pa in r²SCAN+rVV10, 1e-17 Pa in optB88-vdW and 1e-4 Pa in RPBE. Near or below the simulated amounts of O*, DFT's layers rebuild the face or react, so their saturation is unsure, and a real face may go on reacting.", "optB88-vdW": 300.0}, {"member": "Rh(EtCp)(chd)", "note": "The precursor's own deposition leaves 125 K of rev-vdW-DF2's window if its carbon can also become graphite with no barrier. The model keeps such atoms on top, for another dose to remove, so a real film may be less pure, or that solid. The precursor's carbon has no sink in the model's main runs, so any that stays shuts the face, and limits the growth by assumption. A lack of deposition by the precursor alone, or a window's upper end, is therefore no sign that it's stable. Only bare C atoms and chains become graphite, so any other fragments can jam the face, and delay that by over 100 K. RhO2 leaves as fast as its vapour pressure in the model allows at 350 to 450 °C in RPBE. That rate is an upper bound, and the pressure can be several powers of ten off, so any etching, onset or end of growth there is unsure. Near or below the simulated amounts of O*, DFT's layers rebuild the face or react, so their saturation is unsure, and a real face may go on reacting.", "r²SCAN+rVV10": 225.0, "RPBE": 0.0}, {"member": "Rh(EtCp)(cod)", "note": "With shared crowding, 175 K. The precursor's own deposition leaves 125 K of rev-vdW-DF2's window if its carbon can also become graphite with no barrier. The model keeps such atoms on top, for another dose to remove, so a real film may be less pure, or that solid. The precursor's carbon has no sink in the model's main runs, so any that stays shuts the face, and limits the growth by assumption. A lack of deposition by the precursor alone, or a window's upper end, is therefore no sign that it's stable. Only bare C atoms and chains become graphite, so any other fragments can jam the face, and delay that by over 100 K. RhO2 leaves as fast as its vapour pressure in the model allows at 350 to 450 °C in RPBE. That rate is an upper bound, and the pressure can be several powers of ten off, so any etching, onset or end of growth there is unsure. Near or below the simulated amounts of O*, DFT's layers rebuild the face or react, so their saturation is unsure, and a real face may go on reacting.", "r²SCAN+rVV10": 250.0, "RPBE": 0.0}, {"member": "Rh(MeCp)(chd)", "note": "With shared crowding, 225 K. The precursor's own deposition leaves 150 K of rev-vdW-DF2's window if its carbon can also become graphite with no barrier. The model keeps such atoms on top, for another dose to remove, so a real film may be less pure, or that solid. The precursor's carbon has no sink in the model's main runs, so any that stays shuts the face, and limits the growth by assumption. A lack of deposition by the precursor alone, or a window's upper end, is therefore no sign that it's stable. Only bare C atoms and chains become graphite, so any other fragments can jam the face, and delay that by over 100 K. RhO2 leaves as fast as its vapour pressure in the model allows at 350 to 450 °C in RPBE. That rate is an upper bound, and the pressure can be several powers of ten off, so any etching, onset or end of growth there is unsure. Such swings need the model's uniform layer, and may not be real. Near or below the simulated amounts of O*, DFT's layers rebuild the face or react, so their saturation is unsure, and a real face may go on reacting.", "r²SCAN+rVV10": 300.0, "RPBE": 0.0}, {"member": "Rh(acac)(CO)2", "note": "With shared crowding, 250 K. The precursor's own deposition leaves 100 K of rev-vdW-DF2's window if its carbon can also become graphite with no barrier. At 225 °C rev-vdW-DF2 favours solid C after Rh(acac)(CO)2, by 0.73 eV an atom; and RhO2 after O3, by 0.50 eV an atom. The model keeps such atoms on top, for another dose to remove, so a real film may be less pure, or that solid. The precursor's carbon has no sink in the model's main runs, so any that stays shuts the face, and limits the growth by assumption. A lack of deposition by the precursor alone, or a window's upper end, is therefore no sign that it's stable. In the other limit, if its carbon can also become graphite with no barrier, which may be too easy, the precursor alone first goes on depositing at 125 °C in rev-vdW-DF2. Only bare C atoms and chains become graphite, so any other fragments can jam the face, and delay that by over 100 K. RhO2 leaves as fast as its vapour pressure in the model allows at 350 to 450 °C in RPBE. That rate is an upper bound, and the pressure can be several powers of ten off, so any etching, onset or end of growth there is unsure. At 75 °C in optB88-vdW the cycles don't settle, but swing, and their mean is given. Such swings need the model's uniform layer, and may not be real. Up to 400 °C the film is etched as RhO2 in only some functionals (400 °C in RPBE), so that may be their error. At 400 °C that gas's vapour pressure is about 1e-16 Pa in rev-vdW-DF2, 1e-21 Pa in r²SCAN+rVV10, 1e-17 Pa in optB88-vdW and 1e-4 Pa in RPBE. Near or below the simulated amounts of C* and O*, DFT's layers rebuild the face or react, so their saturation is unsure, and a real face may go on reacting.", "r²SCAN+rVV10": 350.0, "optB88-vdW": 350.0}, {"member": "Rh(acac)(cod)", "note": "The precursor's own deposition leaves 125 K of rev-vdW-DF2's window if its carbon can also become graphite with no barrier. The model keeps such atoms on top, for another dose to remove, so a real film may be less pure, or that solid. The precursor's carbon has no sink in the model's main runs, so any that stays shuts the face, and limits the growth by assumption. A lack of deposition by the precursor alone, or a window's upper end, is therefore no sign that it's stable. Only bare C atoms and chains become graphite, so any other fragments can jam the face, and delay that by over 100 K. RhO2 leaves as fast as its vapour pressure in the model allows at 350 to 450 °C in RPBE. That rate is an upper bound, and the pressure can be several powers of ten off, so any etching, onset or end of growth there is unsure. Near or below the simulated amounts of O*, DFT's layers rebuild the face or react, so their saturation is unsure, and a real face may go on reacting.", "r²SCAN+rVV10": 250.0, "RPBE": 0.0}, {"member": "Rh(acac)3", "note": "The precursor's own deposition leaves 150 K of rev-vdW-DF2's window if its carbon can also become graphite with no barrier. At 250 °C rev-vdW-DF2 favours solid C after Rh(acac)3, by 0.67 eV an atom; and RhO2 after O3, by 0.48 eV an atom. The model keeps such atoms on top, for another dose to remove, so a real film may be less pure, or that solid. The precursor's carbon has no sink in the model's main runs, so any that stays shuts the face, and limits the growth by assumption. A lack of deposition by the precursor alone, or a window's upper end, is therefore no sign that it's stable. In the other limit, if its carbon can also become graphite with no barrier, which may be too easy, the precursor alone first goes on depositing at 225 °C in rev-vdW-DF2. Only bare C atoms and chains become graphite, so any other fragments can jam the face, and delay that by over 100 K. RhO2 leaves as fast as its vapour pressure in the model allows at 350 to 450 °C in RPBE. That rate is an upper bound, and the pressure can be several powers of ten off, so any etching, onset or end of growth there is unsure. At 100 °C in rev-vdW-DF2; 125 °C in optB88-vdW the cycles don't settle, but swing, and their mean is given. Such swings need the model's uniform layer, and may not be real. Near or below the simulated amounts of O*, DFT's layers rebuild the face or react, so their saturation is unsure, and a real face may go on reacting.", "rev-vdW-DF2": 350.0, "r²SCAN+rVV10": 350.0, "optB88-vdW": 350.0, "RPBE": 0.0}, {"member": "Rh(cod)Cp", "note": "With shared crowding, 175 K. The precursor's own deposition leaves 150 K of rev-vdW-DF2's window if its carbon can also become graphite with no barrier. The model keeps such atoms on top, for another dose to remove, so a real film may be less pure, or that solid. The precursor's carbon has no sink in the model's main runs, so any that stays shuts the face, and limits the growth by assumption. A lack of deposition by the precursor alone, or a window's upper end, is therefore no sign that it's stable. Only bare C atoms and chains become graphite, so any other fragments can jam the face, and delay that by over 100 K. RhO2 leaves as fast as its vapour pressure in the model allows at 350 to 450 °C in RPBE. That rate is an upper bound, and the pressure can be several powers of ten off, so any etching, onset or end of growth there is unsure. Near or below the simulated amounts of O*, DFT's layers rebuild the face or react, so their saturation is unsure, and a real face may go on reacting.", "r²SCAN+rVV10": 250.0, "optB88-vdW": 250.0, "RPBE": 0.0}, {"member": "Rh(hfac)(CO)2", "note": "At 225 °C rev-vdW-DF2 favours solid RhO2 after O3, by 0.50 eV an atom. The model keeps such atoms on top, for another dose to remove, so a real film may be less pure, or that solid. The precursor's carbon has no sink in the model's main runs, so any that stays shuts the face, and limits the growth by assumption. A lack of deposition by the precursor alone, or a window's upper end, is therefore no sign that it's stable. In the other limit, if its carbon can also become graphite with no barrier, which may be too easy, the precursor alone still stops up to 650 °C in rev-vdW-DF2. Other residues, or fragments that don't reach bare C, can still shut the face, so that is no sign of stability either. RhO2 leaves as fast as its vapour pressure in the model allows at 350 to 450 °C in RPBE. That rate is an upper bound, and the pressure can be several powers of ten off, so any etching, onset or end of growth there is unsure. Such swings need the model's uniform layer, and may not be real. Up to 400 °C the film is etched as RhO2 in only some functionals (400 °C in RPBE), so that may be their error. At 400 °C that gas's vapour pressure is about 1e-16 Pa in rev-vdW-DF2, 1e-21 Pa in r²SCAN+rVV10, 1e-17 Pa in optB88-vdW and 1e-4 Pa in RPBE. Near or below the simulated amounts of O*, DFT's layers rebuild the face or react, so their saturation is unsure, and a real face may go on reacting."}, {"member": "RhCp(CO)2", "note": "With shared crowding, 250 K. At 225 °C rev-vdW-DF2 favours solid C after RhCp(CO)2, by 1.03 eV an atom; and RhO2 after O3, by 0.50 eV an atom. The model keeps such atoms on top, for another dose to remove, so a real film may be less pure, or that solid. As the precursor lands, a ligand already lets go of much of its hold on the metal, so its binding includes that, and its first barriers aren't those of the whole molecule. Whether a search finds such a form is partly chance, and can make similar precursors' binding differ by over 2 eV. The precursor's carbon has no sink in the model's main runs, so any that stays shuts the face, and limits the growth by assumption. A lack of deposition by the precursor alone, or a window's upper end, is therefore no sign that it's stable. In the other limit, if its carbon can also become graphite with no barrier, which may be too easy, the precursor alone first goes on depositing at 250 °C in rev-vdW-DF2. Only bare C atoms and chains become graphite, so any other fragments can jam the face, and delay that by over 100 K. RhO2 leaves as fast as its vapour pressure in the model allows at 350 to 450 °C in RPBE. That rate is an upper bound, and the pressure can be several powers of ten off, so any etching, onset or end of growth there is unsure. Up to 400 °C the film is etched as RhO2 in only some functionals (400 °C in RPBE), so that may be their error. At 400 °C that gas's vapour pressure is about 1e-16 Pa in rev-vdW-DF2, 1e-21 Pa in r²SCAN+rVV10, 1e-17 Pa in optB88-vdW and 1e-4 Pa in RPBE. Near or below the simulated amounts of O*, DFT's layers rebuild the face or react, so their saturation is unsure, and a real face may go on reacting.", "optB88-vdW": 300.0}, {"member": "[RhCl(CO)2]2", "note": "At 150 °C rev-vdW-DF2 favours solid RhO2 after O3, by 0.57 eV an atom. The model keeps such atoms on top, for another dose to remove, so a real film may be less pure, or that solid. The precursor's carbon has no sink in the model's main runs, so any that stays shuts the face, and limits the growth by assumption. A lack of deposition by the precursor alone, or a window's upper end, is therefore no sign that it's stable. Only bare C atoms and chains become graphite, so any other fragments can jam the face, and delay that by over 100 K. RhCl3 (which is assumed to be as volatile as RhI3) or RhO2 leaves as fast as its vapour pressure in the model allows at 475 to 575 °C in rev-vdW-DF2; 550 to 650 °C in r²SCAN+rVV10; 525 to 650 °C in optB88-vdW; 350 to 450 °C in RPBE. That rate is an upper bound, and the pressure can be several powers of ten off, so any etching, onset or end of growth there is unsure. Near or below the simulated amounts of O*, DFT's layers rebuild the face or react, so their saturation is unsure, and a real face may go on reacting.", "RPBE": 150.0}, {"member": "[RhCl(PF3)2]2", "note": "At 225 °C rev-vdW-DF2 favours solid RhO2 after O3, by 0.50 eV an atom. The model keeps such atoms on top, for another dose to remove, so a real film may be less pure, or that solid. RhO2 leaves as fast as its vapour pressure in the model allows at 350 to 450 °C in RPBE. That rate is an upper bound, and the pressure can be several powers of ten off, so any etching, onset or end of growth there is unsure. Near or below the simulated amounts of O*, DFT's layers rebuild the face or react, so their saturation is unsure, and a real face may go on reacting."}]}]}